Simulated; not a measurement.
{"series": "Thermal ALD on Mo(110) with O2", "what_changes": "the metal's precursor", "about": "These values are gathered from the members' own records, and the series may have further members that aren't given here. A pair of members is compared in the methods that have both. The methods disagree on it if two put it in opposite orders, each by more than any stated margin, and it's otherwise too close to tell if one is within that margin. Signs are counted likewise. A percentage is null where the mean size is within the margin. Agreement between methods doesn't show that they're right.", "quantities": [{"quantity": "the lowest temperature at which the film grows, limited or not, in K", "methods_and_checks": ["Our own mean-field simulations of thermal ALD on one face of the film, every 25 °C from 50 to 650 °C, with rate constants from plane-wave DFT: rev-vdW-DF2's structures and vibrations, and each functional's single points. Doses are 10 Pa of the precursor for 2 s and 100 Pa of each co-reactant for 10 s. optB88-vdW is close kin to rev-vdW-DF2, and RPBE has no dispersion, which can give a molecule a false barrier to landing. The model has only the film's own surface and buries free carbon only where a quantity says so, so it can miss the decomposition that ends a real window. It assumes that by-products never return, so that an uphill cycle can run, that a dose of Si or B limits itself, and that just one layer of a compound film can react in a cycle, and mixes freely. It also assumes that H and a co-reactant's own species don't crowd the precursor's, though in DFT's layers they do. Many windows rest on that, so a note gives rev-vdW-DF2's value with shared crowding where it differs. Each cycle has its own list of steps, whose choice can change a carbon-bearing precursor's growth hundreds of times, and decide whether there is any. A full layer can jam, since a step's products need their whole size in it, which can give a false lack of growth. Growth can be very sensitive to those sizes: making one residue 7% smaller cut one cycle's a hundredfold, and giving fragments that differ only in H their own sizes, in place of one, moved some onsets by over 200 K, in several functionals alike. Growth counts as the film's where it's near its composition, the precursor doesn't go on depositing with its residues, and no one foreign solid stays favoured, with over one atom a nm² of its foreign elements on the face, through all the doses (in unlimited growth, the precursor's) of the last cycle, or of most of the last ones where they swing. One usually is after some dose, so a real film may be impure. Growth doesn't count as self-limited where a longer dose of the precursor, or of a co-reactant with Al or Zn, was found to raise the deposit steeply, to several layers. All four functionals put every checked deposition from a halide, a carbonyl or RuO4 too far uphill, by about half of its enthalpy's mean size, so a lack of growth, or etching, may be false even where they agree. This model missed our pass mark against published processes (70% of each outcome right, and temperatures within 50 K, better than guessing their median and 75% in order). So did an earlier version, whose cases guided its changes. It ran at its own doses, on flat faces, and is fitted to no case, but wasn't built blind to any. Growth counted, self-limited or not, at any temperature that the paper tried, unless one foreign solid stayed favoured. The figures are rev-vdW-DF2's. Its new cases are too few for a pass. Of 6 processes that grew the metal, it grew it in 3, but all of those are just old cases with one more dose. In 6 that grew an oxide or a nitride, it grew no metal, but nothing else either. For 7 precursors, its temperatures of decomposition were a mean 219 K from the published ones (42% of the absolute temperature; +162 K with its sign), or 120 K (23%; +40 K) if their carbon can become graphite, against 85 K for guessing their median. Many of the published ones are only upper bounds, and one is disputed. On the old cases, which are no test of the changes, it grew the metal in 19 of the 24 that did (RPBE in 4, and rev-vdW-DF2 in 2 if every adsorbate crowds every other), and wrongly in 3 of the 11 that didn't. It was off by 78 K (16%; +58 K) in 18 lowest reported temperatures of growth, against 47 K for guessing, and by 267 K (50%; +255 K) in 8 of decomposition, or 126 K (24%; +37 K) with graphite, against 86 K. Temperatures outside 50 to 650 °C count as those ends, and without graphite 9 of the 15 precursors didn't decompose below 650 °C. Most of the processes that grew the metal burn the ligands of Ru, Rh or Ir, and none confirms the model's growth from a chloride, or of a silicide or an aluminide. The model also missed our pass mark on published processes for Co, Cu, Ni, Pt, W and four nitrides, with no silicide or aluminide among them. They were listed beforehand, but the model was then changed after runs on closely related cycles, and a few weren't calculated. In rev-vdW-DF2 it grew the metal in 13 of 15 that did (7 if every adsorbate crowds every other, and 4 in RPBE), though two of those were only a Cu precursor's own decomposition. The count stayed at 13 until more of nitrogen's steps were added, which made it 14, but that came after these results had been seen, so the gain is no test. It grew the metal in just 2 of 12 more that had been set aside as poorer tests. It grew a conducting nitride in 2 of 10 that did, and only from 450 °C. Of 28 that gave an oxide, another nitride or nothing, it wrongly grew the conductor in 11 (4 with that crowding), and nothing in 14. With O₂ or O₃ as the only co-reactant, all 12 processes of Co, Cu, Ni and W really gave oxides, but it gave the metal in 7. It was off by a mean 122 K (23% of the absolute temperature; +89 K with its sign) in 11 lowest reported temperatures of growth, most of all on the nitrides, against 79 K for guessing their median. In 11 temperatures of decomposition, many only bounds and none on Cu or Ni, it was off by 264 K (51%; +264 K), or 135 K (26%; +84 K) with graphite, against 66 K. Those figures count as 650 °C the 2 that didn't grow below that, and the 7 that didn't decompose (1 with graphite)."], "members": [{"member": "Mo((CH3)3CN)2(N(CH3)2)2", "note": "None up to 923 K in RPBE. With shared crowding, none. At 550 °C rev-vdW-DF2 favours solid MoO2 after O2, by 1.39 eV an atom. The model keeps such atoms on top, for another dose to remove, so a real film may be less pure, or that solid. With O2 or O3 alone, all 12 checked published processes of Co, Cu, Ni and W gave oxides, which can't grow in these cycles, so the growth of metallic Mo is probably false. The precursor's carbon has no sink in the model's main runs, so any that stays shuts the face, and limits the growth by assumption. A lack of deposition by the precursor alone, or a window's upper end, is therefore no sign that it's stable. In the other limit, if its carbon can also become graphite with no barrier, which may be too easy, the precursor alone first goes on depositing at 550 °C in rev-vdW-DF2. Only bare C atoms and chains become graphite, so any other fragments can jam the face, and delay that by over 100 K. Near or below the simulated amounts of O*, DFT's layers rebuild the face or react, so their saturation is unsure, and a real face may go on reacting.", "r²SCAN+rVV10": 898.0, "optB88-vdW": 823.0}, {"member": "Mo((CH3)3CN)2Cl2", "note": "None up to 923 K in rev-vdW-DF2, r²SCAN+rVV10, optB88-vdW and RPBE. The precursor's carbon has no sink in the model's main runs, so any that stays shuts the face, and limits the growth by assumption. A lack of deposition by the precursor alone, or a window's upper end, is therefore no sign that it's stable. In the other limit, if its carbon can also become graphite with no barrier, which may be too easy, the precursor alone first goes on depositing at 625 °C in rev-vdW-DF2. Only bare C atoms and chains become graphite, so any other fragments can jam the face, and delay that by over 100 K. Near or below the simulated amounts of O*, DFT's layers rebuild the face or react, so their saturation is unsure, and a real face may go on reacting."}, {"member": "Mo(C6H6)(CO)3", "note": "None up to 923 K in rev-vdW-DF2, r²SCAN+rVV10 and optB88-vdW. How much of it would form wasn't calculated. With O2 or O3 alone, all 12 checked published processes of Co, Cu, Ni and W gave oxides, which can't grow in these cycles, so the growth of metallic Mo is probably false. At 350 °C in rev-vdW-DF2 the deposit rises in step with the precursor's dose, though the precursor alone deposits almost nothing. That run has only the shared steps, and may crowd the precursor's own O, N or Si differently, so either result may be false. The precursor's carbon has no sink in the model's main runs, so any that stays shuts the face, and limits the growth by assumption. A lack of deposition by the precursor alone, or a window's upper end, is therefore no sign that it's stable. In the other limit, if its carbon can also become graphite with no barrier, which may be too easy, the precursor alone first goes on depositing at 225 °C in rev-vdW-DF2. Only bare C atoms and chains become graphite, so any other fragments can jam the face, and delay that by over 100 K. Growth counts as self-limited at 650 °C in RPBE, though it's unlimited at a lower temperature. Only thresholds tell the two apart, so it may still rise in step with the dose. Near or below the simulated amounts of O*, DFT's layers rebuild the face or react, so their saturation is unsure, and a real face may go on reacting.", "RPBE": 423.0}, {"member": "Mo(C6H6)2", "note": "None up to 923 K in rev-vdW-DF2, r²SCAN+rVV10, optB88-vdW and RPBE. How much of it would form wasn't calculated. With O2 or O3 alone, all 12 checked published processes of Co, Cu, Ni and W gave oxides, which can't grow in these cycles, so the growth of metallic Mo is probably false. The precursor's carbon has no sink in the model's main runs, so any that stays shuts the face, and limits the growth by assumption. A lack of deposition by the precursor alone, or a window's upper end, is therefore no sign that it's stable. In the other limit, if its carbon can also become graphite with no barrier, which may be too easy, the precursor alone first goes on depositing at 150 °C in rev-vdW-DF2. Only bare C atoms and chains become graphite, so any other fragments can jam the face, and delay that by over 100 K. Growth counts as self-limited at 525 to 650 °C in rev-vdW-DF2; 575 to 650 °C in r²SCAN+rVV10, though it's unlimited at a lower temperature. Only thresholds tell the two apart, so it may still rise in step with the dose. Growth counts as self-limited at 325 to 400 °C in RPBE, but may not be saturated, since at up to 100 K less the deposit rises steeply with a longer dose. Near or below the simulated amounts of O*, DFT's layers rebuild the face or react, so their saturation is unsure, and a real face may go on reacting."}, {"member": "Mo(CH2CHCH2)4", "note": "With shared crowding, none. At 400 °C rev-vdW-DF2 favours solid C after Mo(CH2CHCH2)4, by 0.46 eV an atom; and MoO2 after O2, by 1.51 eV an atom. The model keeps such atoms on top, for another dose to remove, so a real film may be less pure, or that solid. With O2 or O3 alone, all 12 checked published processes of Co, Cu, Ni and W gave oxides, which can't grow in these cycles, so the growth of metallic Mo is probably false. As the precursor lands, a ligand already lets go of much of its hold on the metal, so its binding includes that, and its first barriers aren't those of the whole molecule. Whether a search finds such a form is partly chance, and can make similar precursors' binding differ by over 2 eV. The precursor's carbon has no sink in the model's main runs, so any that stays shuts the face, and limits the growth by assumption. A lack of deposition by the precursor alone, or a window's upper end, is therefore no sign that it's stable. In the other limit, if its carbon can also become graphite with no barrier, which may be too easy, the precursor alone first goes on depositing at 225 °C in rev-vdW-DF2. Only bare C atoms and chains become graphite, so any other fragments can jam the face, and delay that by over 100 K. Near or below the simulated amounts of O*, DFT's layers rebuild the face or react, so their saturation is unsure, and a real face may go on reacting.", "r²SCAN+rVV10": 723.0, "optB88-vdW": 673.0}, {"member": "Mo(CH2CHCH2)Cp(CO)2", "note": "With shared crowding, none. The cycles already deposit from 473 K in rev-vdW-DF2 (solid MoO2), 473 K in r²SCAN+rVV10 (solid MoO2), 498 K in optB88-vdW (solid MoO2) and 523 K in RPBE (solid Mo4O11), and only the favouring of that solid keeps this from counting. How much of it would form wasn't calculated. At 400 °C rev-vdW-DF2 favours solid C after Mo(CH2CHCH2)Cp(CO)2, by 0.78 eV an atom; and MoO2 after O2, by 1.51 eV an atom. The model keeps such atoms on top, for another dose to remove, so a real film may be less pure, or that solid. With O2 or O3 alone, all 12 checked published processes of Co, Cu, Ni and W gave oxides, which can't grow in these cycles, so the growth of metallic Mo is probably false. As the precursor lands, a ligand already lets go of much of its hold on the metal, so its binding includes that, and its first barriers aren't those of the whole molecule. Whether a search finds such a form is partly chance, and can make similar precursors' binding differ by over 2 eV. The precursor's carbon has no sink in the model's main runs, so any that stays shuts the face, and limits the growth by assumption. A lack of deposition by the precursor alone, or a window's upper end, is therefore no sign that it's stable. In the other limit, if its carbon can also become graphite with no barrier, which may be too easy, the precursor alone first goes on depositing at 525 °C in rev-vdW-DF2. Only bare C atoms and chains become graphite, so any other fragments can jam the face, and delay that by over 100 K. Near or below the simulated amounts of O*, DFT's layers rebuild the face or react, so their saturation is unsure, and a real face may go on reacting.", "r²SCAN+rVV10": 698.0, "optB88-vdW": 673.0}, {"member": "Mo(CH2CHCHCH2)3", "note": "With shared crowding, none. How much of it would form wasn't calculated. With O2 or O3 alone, all 12 checked published processes of Co, Cu, Ni and W gave oxides, which can't grow in these cycles, so the growth of metallic Mo is probably false. As the precursor lands, a ligand already lets go of much of its hold on the metal, so its binding includes that, and its first barriers aren't those of the whole molecule. Whether a search finds such a form is partly chance, and can make similar precursors' binding differ by over 2 eV. The precursor's carbon has no sink in the model's main runs, so any that stays shuts the face, and limits the growth by assumption. A lack of deposition by the precursor alone, or a window's upper end, is therefore no sign that it's stable. In the other limit, if its carbon can also become graphite with no barrier, which may be too easy, the precursor alone first goes on depositing at 125 °C in rev-vdW-DF2. Only bare C atoms and chains become graphite, so any other fragments can jam the face, and delay that by over 100 K. Near or below the simulated amounts of O*, DFT's layers rebuild the face or react, so their saturation is unsure, and a real face may go on reacting.", "r²SCAN+rVV10": 748.0, "optB88-vdW": 698.0}, {"member": "Mo(CO)6", "note": "None up to 923 K in rev-vdW-DF2, r²SCAN+rVV10, optB88-vdW and RPBE. How much of it would form wasn't calculated. With O2 or O3 alone, all 12 checked published processes of Co, Cu, Ni and W gave oxides, which can't grow in these cycles, so the growth of metallic Mo is probably false. The precursor's carbon has no sink in the model's main runs, so any that stays shuts the face, and limits the growth by assumption. A lack of deposition by the precursor alone, or a window's upper end, is therefore no sign that it's stable. In the other limit, if its carbon can also become graphite with no barrier, which may be too easy, the precursor alone first goes on depositing at 125 °C in rev-vdW-DF2. Only bare C atoms and chains become graphite, so any other fragments can jam the face, and delay that by over 100 K. Near or below the simulated amounts of O*, DFT's layers rebuild the face or react, so their saturation is unsure, and a real face may go on reacting."}, {"member": "Mo(N(CH3)2)4", "note": "None up to 923 K in RPBE. With shared crowding, none. At 525 °C rev-vdW-DF2 favours solid MoO2 after O2, by 1.41 eV an atom. The model keeps such atoms on top, for another dose to remove, so a real film may be less pure, or that solid. With O2 or O3 alone, all 12 checked published processes of Co, Cu, Ni and W gave oxides, which can't grow in these cycles, so the growth of metallic Mo is probably false. The precursor's carbon has no sink in the model's main runs, so any that stays shuts the face, and limits the growth by assumption. A lack of deposition by the precursor alone, or a window's upper end, is therefore no sign that it's stable. In the other limit, if its carbon can also become graphite with no barrier, which may be too easy, the precursor alone first goes on depositing at 525 °C in rev-vdW-DF2. Only bare C atoms and chains become graphite, so any other fragments can jam the face, and delay that by over 100 K. Near or below the simulated amounts of O*, DFT's layers rebuild the face or react, so their saturation is unsure, and a real face may go on reacting.", "r²SCAN+rVV10": 848.0, "optB88-vdW": 773.0}, {"member": "Mo(PF3)6", "note": "None up to 923 K in rev-vdW-DF2, r²SCAN+rVV10, optB88-vdW and RPBE. Near or below the simulated amounts of O*, DFT's layers rebuild the face or react, so their saturation is unsure, and a real face may go on reacting."}, {"member": "Mo(PhEt)2", "note": "None up to 923 K in RPBE. With shared crowding, none. How much of it would form wasn't calculated. At 400 °C rev-vdW-DF2 favours solid MoC after Mo(PhEt)2, by 0.37 eV an atom; and MoO2 after O2, by 1.51 eV an atom. The model keeps such atoms on top, for another dose to remove, so a real film may be less pure, or that solid. With O2 or O3 alone, all 12 checked published processes of Co, Cu, Ni and W gave oxides, which can't grow in these cycles, so the growth of metallic Mo is probably false. The precursor's carbon has no sink in the model's main runs, so any that stays shuts the face, and limits the growth by assumption. A lack of deposition by the precursor alone, or a window's upper end, is therefore no sign that it's stable. In the other limit, if its carbon can also become graphite with no barrier, which may be too easy, the precursor alone first goes on depositing at 200 °C in rev-vdW-DF2. Only bare C atoms and chains become graphite, so any other fragments can jam the face, and delay that by over 100 K. Near or below the simulated amounts of O*, DFT's layers rebuild the face or react, so their saturation is unsure, and a real face may go on reacting.", "r²SCAN+rVV10": 698.0, "optB88-vdW": 673.0}, {"member": "Mo(PhMe)2", "note": "None up to 923 K in RPBE. With shared crowding, none. How much of it would form wasn't calculated. At 400 °C rev-vdW-DF2 favours solid C after Mo(PhMe)2, by 0.43 eV an atom; and MoO2 after O2, by 1.51 eV an atom. The model keeps such atoms on top, for another dose to remove, so a real film may be less pure, or that solid. Its outcome depends on steps whose tops weren't found. With O2 or O3 alone, all 12 checked published processes of Co, Cu, Ni and W gave oxides, which can't grow in these cycles, so the growth of metallic Mo is probably false. The precursor's carbon has no sink in the model's main runs, so any that stays shuts the face, and limits the growth by assumption. A lack of deposition by the precursor alone, or a window's upper end, is therefore no sign that it's stable. In the other limit, if its carbon can also become graphite with no barrier, which may be too easy, the precursor alone first goes on depositing at 100 °C in rev-vdW-DF2. Only bare C atoms and chains become graphite, so any other fragments can jam the face, and delay that by over 100 K. Near or below the simulated amounts of O*, DFT's layers rebuild the face or react, so their saturation is unsure, and a real face may go on reacting.", "r²SCAN+rVV10": 698.0, "optB88-vdW": 648.0}, {"member": "Mo(acac)3", "note": "With shared crowding, none. How much of it would form wasn't calculated. With O2 or O3 alone, all 12 checked published processes of Co, Cu, Ni and W gave oxides, which can't grow in these cycles, so the growth of metallic Mo is probably false. As the precursor lands, a ligand already lets go of much of its hold on the metal, so its binding includes that, and its first barriers aren't those of the whole molecule. Whether a search finds such a form is partly chance, and can make similar precursors' binding differ by over 2 eV. The precursor's carbon has no sink in the model's main runs, so any that stays shuts the face, and limits the growth by assumption. A lack of deposition by the precursor alone, or a window's upper end, is therefore no sign that it's stable. In the other limit, if its carbon can also become graphite with no barrier, which may be too easy, the precursor alone first goes on depositing at 625 °C in rev-vdW-DF2. Only bare C atoms and chains become graphite, so any other fragments can jam the face, and delay that by over 100 K. Near or below the simulated amounts of O*, DFT's layers rebuild the face or react, so their saturation is unsure, and a real face may go on reacting.", "r²SCAN+rVV10": 748.0, "optB88-vdW": 723.0, "RPBE": 648.0}, {"member": "MoBr4", "note": "None up to 923 K in optB88-vdW and RPBE. With O2 or O3 alone, all 12 checked published processes of Co, Cu, Ni and W gave oxides, which can't grow in these cycles, so the growth of metallic Mo is probably false. Up to 400 °C the film is etched as MoOBr3 in only some functionals (325 and 375 to 400 °C in RPBE), so that may be their error. Near or below the simulated amounts of O*, DFT's layers rebuild the face or react, so their saturation is unsure, and a real face may go on reacting.", "r²SCAN+rVV10": 923.0}, {"member": "MoCl4", "note": "None up to 923 K in rev-vdW-DF2, r²SCAN+rVV10, optB88-vdW and RPBE. Near or below the simulated amounts of O*, DFT's layers rebuild the face or react, so their saturation is unsure, and a real face may go on reacting."}, {"member": "MoCl5", "note": "None up to 923 K in rev-vdW-DF2, r²SCAN+rVV10, optB88-vdW and RPBE. MoCl4 leaves as fast as its vapour pressure in the model allows at 50 °C in optB88-vdW. That rate is an upper bound, and the pressure can be several powers of ten off, so any etching, onset or end of growth there is unsure. Near or below the simulated amounts of O*, DFT's layers rebuild the face or react, so their saturation is unsure, and a real face may go on reacting."}, {"member": "MoCp(CO)2(NO)", "note": "With shared crowding, none. How much of it would form wasn't calculated. With O2 or O3 alone, all 12 checked published processes of Co, Cu, Ni and W gave oxides, which can't grow in these cycles, so the growth of metallic Mo is probably false. The precursor's carbon has no sink in the model's main runs, so any that stays shuts the face, and limits the growth by assumption. A lack of deposition by the precursor alone, or a window's upper end, is therefore no sign that it's stable. In the other limit, if its carbon can also become graphite with no barrier, which may be too easy, the precursor alone first goes on depositing at 575 °C in rev-vdW-DF2. Only bare C atoms and chains become graphite, so any other fragments can jam the face, and delay that by over 100 K. At 275 to 300, 350 and 400 °C in rev-vdW-DF2; 375 to 400 °C in r²SCAN+rVV10; 275 and 325 to 350 °C in optB88-vdW; 325 and 375 °C in RPBE the cycles don't settle, but swing, and their mean is given. Such swings need the model's uniform layer, and may not be real. Near or below the simulated amounts of O*, DFT's layers rebuild the face or react, so their saturation is unsure, and a real face may go on reacting.", "r²SCAN+rVV10": 798.0, "optB88-vdW": 748.0, "RPBE": 748.0}, {"member": "MoCp2Cl2", "note": "None up to 923 K in rev-vdW-DF2, r²SCAN+rVV10, optB88-vdW and RPBE. As the precursor lands, a ligand already lets go of much of its hold on the metal, so its binding includes that, and its first barriers aren't those of the whole molecule. Whether a search finds such a form is partly chance, and can make similar precursors' binding differ by over 2 eV. The precursor's carbon has no sink in the model's main runs, so any that stays shuts the face, and limits the growth by assumption. A lack of deposition by the precursor alone, or a window's upper end, is therefore no sign that it's stable. In the other limit, if its carbon can also become graphite with no barrier, which may be too easy, the precursor alone first goes on depositing at 400 °C in rev-vdW-DF2. Only bare C atoms and chains become graphite, so any other fragments can jam the face, and delay that by over 100 K. Near or below the simulated amounts of O*, DFT's layers rebuild the face or react, so their saturation is unsure, and a real face may go on reacting."}, {"member": "MoH2(EtCp)2", "note": "None up to 923 K in RPBE. With shared crowding, none. How much of it would form wasn't calculated. With O2 or O3 alone, all 12 checked published processes of Co, Cu, Ni and W gave oxides, which can't grow in these cycles, so the growth of metallic Mo is probably false. As the precursor lands, a ligand already lets go of much of its hold on the metal, so its binding includes that, and its first barriers aren't those of the whole molecule. Whether a search finds such a form is partly chance, and can make similar precursors' binding differ by over 2 eV. The precursor's carbon has no sink in the model's main runs, so any that stays shuts the face, and limits the growth by assumption. A lack of deposition by the precursor alone, or a window's upper end, is therefore no sign that it's stable. In the other limit, if its carbon can also become graphite with no barrier, which may be too easy, the precursor alone first goes on depositing at 200 °C in rev-vdW-DF2. Only bare C atoms and chains become graphite, so any other fragments can jam the face, and delay that by over 100 K. At 175 °C in rev-vdW-DF2 the cycles don't settle, but swing, and their mean is given. Such swings need the model's uniform layer, and may not be real. Near or below the simulated amounts of O*, DFT's layers rebuild the face or react, so their saturation is unsure, and a real face may go on reacting.", "r²SCAN+rVV10": 748.0, "optB88-vdW": 723.0}, {"member": "MoH2Cp2", "note": "With shared crowding, none. The cycles already deposit from 473 K in rev-vdW-DF2 (solid MoO2), 498 K in r²SCAN+rVV10 (solid MoO2), 473 K in optB88-vdW (solid MoO2) and 473 K in RPBE (solid Mo4O11), and only the favouring of that solid keeps this from counting. How much of it would form wasn't calculated. At 400 °C rev-vdW-DF2 favours solid C after MoH2Cp2, by 1.32 eV an atom; and MoO2 after O2, by 1.51 eV an atom. The model keeps such atoms on top, for another dose to remove, so a real film may be less pure, or that solid. With O2 or O3 alone, all 12 checked published processes of Co, Cu, Ni and W gave oxides, which can't grow in these cycles, so the growth of metallic Mo is probably false. As the precursor lands, a ligand already lets go of much of its hold on the metal, so its binding includes that, and its first barriers aren't those of the whole molecule. Whether a search finds such a form is partly chance, and can make similar precursors' binding differ by over 2 eV. The precursor's carbon has no sink in the model's main runs, so any that stays shuts the face, and limits the growth by assumption. A lack of deposition by the precursor alone, or a window's upper end, is therefore no sign that it's stable. In the other limit, if its carbon can also become graphite with no barrier, which may be too easy, the precursor alone first goes on depositing at 75 °C in rev-vdW-DF2. Only bare C atoms and chains become graphite, so any other fragments can jam the face, and delay that by over 100 K. Near or below the simulated amounts of O*, DFT's layers rebuild the face or react, so their saturation is unsure, and a real face may go on reacting.", "r²SCAN+rVV10": 698.0, "optB88-vdW": 673.0}, {"member": "MoHCp(CO)3", "note": "With shared crowding, none. The cycles already deposit from 498 K in rev-vdW-DF2 (solid MoO2), 523 K in r²SCAN+rVV10 (solid MoO2), 498 K in optB88-vdW (solid MoO2) and 473 K in RPBE (solid Mo4O11), and only the favouring of that solid keeps this from counting. How much of it would form wasn't calculated. At 400 °C rev-vdW-DF2 favours solid C after MoHCp(CO)3, by 1.32 eV an atom; and MoO2 after O2, by 1.51 eV an atom. The model keeps such atoms on top, for another dose to remove, so a real film may be less pure, or that solid. With O2 or O3 alone, all 12 checked published processes of Co, Cu, Ni and W gave oxides, which can't grow in these cycles, so the growth of metallic Mo is probably false. The precursor's carbon has no sink in the model's main runs, so any that stays shuts the face, and limits the growth by assumption. A lack of deposition by the precursor alone, or a window's upper end, is therefore no sign that it's stable. In the other limit, if its carbon can also become graphite with no barrier, which may be too easy, the precursor alone first goes on depositing at 250 °C in rev-vdW-DF2. Only bare C atoms and chains become graphite, so any other fragments can jam the face, and delay that by over 100 K. Growth counts as self-limited at 250 to 650 °C in RPBE, though it's unlimited at a lower temperature. Only thresholds tell the two apart, so it may still rise in step with the dose. Near or below the simulated amounts of O*, DFT's layers rebuild the face or react, so their saturation is unsure, and a real face may go on reacting.", "r²SCAN+rVV10": 698.0, "optB88-vdW": 673.0}, {"member": "MoI4", "note": "None up to 923 K in rev-vdW-DF2, r²SCAN+rVV10, optB88-vdW and RPBE. MoI3 leaves as fast as its vapour pressure in the model allows at 400 to 425 °C in rev-vdW-DF2; 425 to 525 °C in r²SCAN+rVV10; 425 to 450 °C in optB88-vdW. That rate is an upper bound, and the pressure can be several powers of ten off, so any etching, onset or end of growth there is unsure. In rev-vdW-DF2 MoI4's dose is over 10,000 times its vapour pressure at 50 to 75 °C, so it would probably just condense there. The model doesn't let it, so any growth there may be false. Near or below the simulated amounts of O*, DFT's layers rebuild the face or react, so their saturation is unsure, and a real face may go on reacting."}, {"member": "MoO2(acac)2", "note": "None up to 923 K in rev-vdW-DF2, r²SCAN+rVV10, optB88-vdW and RPBE. The precursor's carbon has no sink in the model's main runs, so any that stays shuts the face, and limits the growth by assumption. A lack of deposition by the precursor alone, or a window's upper end, is therefore no sign that it's stable. In the other limit, if its carbon can also become graphite with no barrier, which may be too easy, the precursor alone first goes on depositing at 625 °C in rev-vdW-DF2. Only bare C atoms and chains become graphite, so any other fragments can jam the face, and delay that by over 100 K. Near or below the simulated amounts of O*, DFT's layers rebuild the face or react, so their saturation is unsure, and a real face may go on reacting."}, {"member": "MoO2Br2", "note": "None up to 923 K in rev-vdW-DF2, r²SCAN+rVV10, optB88-vdW and RPBE. Near or below the simulated amounts of O*, DFT's layers rebuild the face or react, so their saturation is unsure, and a real face may go on reacting."}, {"member": "MoO2Cl2", "note": "None up to 923 K in rev-vdW-DF2, r²SCAN+rVV10, optB88-vdW and RPBE. Near or below the simulated amounts of O*, DFT's layers rebuild the face or react, so their saturation is unsure, and a real face may go on reacting."}, {"member": "MoO2I2", "note": "None up to 923 K in rev-vdW-DF2, r²SCAN+rVV10, optB88-vdW and RPBE. In rev-vdW-DF2 MoO2I2's dose is over 10,000 times its vapour pressure at 50 to 75 °C, so it would probably just condense there. The model doesn't let it, so any growth there may be false. Near or below the simulated amounts of O*, DFT's layers rebuild the face or react, so their saturation is unsure, and a real face may go on reacting."}, {"member": "MoOCl3", "note": "None up to 923 K in rev-vdW-DF2, r²SCAN+rVV10, optB88-vdW and RPBE. MoCl3 or MoCl4 or MoOCl2 leaves as fast as its vapour pressure in the model allows at 50 to 150 and 350 to 375 °C in optB88-vdW. That rate is an upper bound, and the pressure can be several powers of ten off, so any etching, onset or end of growth there is unsure. Near or below the simulated amounts of O*, DFT's layers rebuild the face or react, so their saturation is unsure, and a real face may go on reacting."}, {"member": "MoOCl4", "note": "None up to 923 K in rev-vdW-DF2, r²SCAN+rVV10, optB88-vdW and RPBE. Near or below the simulated amounts of O*, DFT's layers rebuild the face or react, so their saturation is unsure, and a real face may go on reacting."}]}, {"quantity": "the lowest temperature at which the precursor by itself goes on depositing its metal, or a carbide, nitride, oxide or phosphide of it, in K", "methods_and_checks": ["Our own mean-field simulations of thermal ALD on one face of the film, every 25 °C from 50 to 650 °C, with rate constants from plane-wave DFT: rev-vdW-DF2's structures and vibrations, and each functional's single points. Doses are 10 Pa of the precursor for 2 s and 100 Pa of each co-reactant for 10 s. optB88-vdW is close kin to rev-vdW-DF2, and RPBE has no dispersion, which can give a molecule a false barrier to landing. The model has only the film's own surface and buries free carbon only where a quantity says so, so it can miss the decomposition that ends a real window. It assumes that by-products never return, so that an uphill cycle can run, that a dose of Si or B limits itself, and that just one layer of a compound film can react in a cycle, and mixes freely. It also assumes that H and a co-reactant's own species don't crowd the precursor's, though in DFT's layers they do. Many windows rest on that, so a note gives rev-vdW-DF2's value with shared crowding where it differs. Each cycle has its own list of steps, whose choice can change a carbon-bearing precursor's growth hundreds of times, and decide whether there is any. A full layer can jam, since a step's products need their whole size in it, which can give a false lack of growth. Growth can be very sensitive to those sizes: making one residue 7% smaller cut one cycle's a hundredfold, and giving fragments that differ only in H their own sizes, in place of one, moved some onsets by over 200 K, in several functionals alike. Growth counts as the film's where it's near its composition, the precursor doesn't go on depositing with its residues, and no one foreign solid stays favoured, with over one atom a nm² of its foreign elements on the face, through all the doses (in unlimited growth, the precursor's) of the last cycle, or of most of the last ones where they swing. One usually is after some dose, so a real film may be impure. Growth doesn't count as self-limited where a longer dose of the precursor, or of a co-reactant with Al or Zn, was found to raise the deposit steeply, to several layers. All four functionals put every checked deposition from a halide, a carbonyl or RuO4 too far uphill, by about half of its enthalpy's mean size, so a lack of growth, or etching, may be false even where they agree. This model missed our pass mark against published processes (70% of each outcome right, and temperatures within 50 K, better than guessing their median and 75% in order). So did an earlier version, whose cases guided its changes. It ran at its own doses, on flat faces, and is fitted to no case, but wasn't built blind to any. Growth counted, self-limited or not, at any temperature that the paper tried, unless one foreign solid stayed favoured. The figures are rev-vdW-DF2's. Its new cases are too few for a pass. Of 6 processes that grew the metal, it grew it in 3, but all of those are just old cases with one more dose. In 6 that grew an oxide or a nitride, it grew no metal, but nothing else either. For 7 precursors, its temperatures of decomposition were a mean 219 K from the published ones (42% of the absolute temperature; +162 K with its sign), or 120 K (23%; +40 K) if their carbon can become graphite, against 85 K for guessing their median. Many of the published ones are only upper bounds, and one is disputed. On the old cases, which are no test of the changes, it grew the metal in 19 of the 24 that did (RPBE in 4, and rev-vdW-DF2 in 2 if every adsorbate crowds every other), and wrongly in 3 of the 11 that didn't. It was off by 78 K (16%; +58 K) in 18 lowest reported temperatures of growth, against 47 K for guessing, and by 267 K (50%; +255 K) in 8 of decomposition, or 126 K (24%; +37 K) with graphite, against 86 K. Temperatures outside 50 to 650 °C count as those ends, and without graphite 9 of the 15 precursors didn't decompose below 650 °C. Most of the processes that grew the metal burn the ligands of Ru, Rh or Ir, and none confirms the model's growth from a chloride, or of a silicide or an aluminide. The model also missed our pass mark on published processes for Co, Cu, Ni, Pt, W and four nitrides, with no silicide or aluminide among them. They were listed beforehand, but the model was then changed after runs on closely related cycles, and a few weren't calculated. In rev-vdW-DF2 it grew the metal in 13 of 15 that did (7 if every adsorbate crowds every other, and 4 in RPBE), though two of those were only a Cu precursor's own decomposition. The count stayed at 13 until more of nitrogen's steps were added, which made it 14, but that came after these results had been seen, so the gain is no test. It grew the metal in just 2 of 12 more that had been set aside as poorer tests. It grew a conducting nitride in 2 of 10 that did, and only from 450 °C. Of 28 that gave an oxide, another nitride or nothing, it wrongly grew the conductor in 11 (4 with that crowding), and nothing in 14. With O₂ or O₃ as the only co-reactant, all 12 processes of Co, Cu, Ni and W really gave oxides, but it gave the metal in 7. It was off by a mean 122 K (23% of the absolute temperature; +89 K with its sign) in 11 lowest reported temperatures of growth, most of all on the nitrides, against 79 K for guessing their median. In 11 temperatures of decomposition, many only bounds and none on Cu or Ni, it was off by 264 K (51%; +264 K), or 135 K (26%; +84 K) with graphite, against 66 K. Those figures count as 650 °C the 2 that didn't grow below that, and the 7 that didn't decompose (1 with graphite)."], "members": [{"member": "Mo((CH3)3CN)2(N(CH3)2)2", "note": "No temperature can be given in rev-vdW-DF2, r²SCAN+rVV10, optB88-vdW and RPBE. The precursor's carbon has no sink in the model's main runs, so any that stays shuts the face, and limits the growth by assumption. A lack of deposition by the precursor alone, or a window's upper end, is therefore no sign that it's stable. In the other limit, if its carbon can also become graphite with no barrier, which may be too easy, the precursor alone first goes on depositing at 550 °C in rev-vdW-DF2. Only bare C atoms and chains become graphite, so any other fragments can jam the face, and delay that by over 100 K."}, {"member": "Mo((CH3)3CN)2Cl2", "note": "No temperature can be given in rev-vdW-DF2, r²SCAN+rVV10, optB88-vdW and RPBE. The precursor's carbon has no sink in the model's main runs, so any that stays shuts the face, and limits the growth by assumption. A lack of deposition by the precursor alone, or a window's upper end, is therefore no sign that it's stable. In the other limit, if its carbon can also become graphite with no barrier, which may be too easy, the precursor alone first goes on depositing at 625 °C in rev-vdW-DF2. Only bare C atoms and chains become graphite, so any other fragments can jam the face, and delay that by over 100 K."}, {"member": "Mo(C6H6)(CO)3", "note": "At 350 °C in rev-vdW-DF2 the deposit rises in step with the precursor's dose, though the precursor alone deposits almost nothing. That run has only the shared steps, and may crowd the precursor's own O, N or Si differently, so either result may be false. The precursor's carbon has no sink in the model's main runs, so any that stays shuts the face, and limits the growth by assumption. A lack of deposition by the precursor alone, or a window's upper end, is therefore no sign that it's stable. In the other limit, if its carbon can also become graphite with no barrier, which may be too easy, the precursor alone first goes on depositing at 225 °C in rev-vdW-DF2. Only bare C atoms and chains become graphite, so any other fragments can jam the face, and delay that by over 100 K. Near or below the simulated amounts of O*, DFT's layers rebuild the face or react, so their saturation is unsure, and a real face may go on reacting.", "rev-vdW-DF2": 648.0, "optB88-vdW": 523.0, "RPBE": 398.0}, {"member": "Mo(C6H6)2", "note": "Perhaps lower in RPBE. The precursor's carbon has no sink in the model's main runs, so any that stays shuts the face, and limits the growth by assumption. A lack of deposition by the precursor alone, or a window's upper end, is therefore no sign that it's stable. In the other limit, if its carbon can also become graphite with no barrier, which may be too easy, the precursor alone first goes on depositing at 150 °C in rev-vdW-DF2. Only bare C atoms and chains become graphite, so any other fragments can jam the face, and delay that by over 100 K."}, {"member": "Mo(CH2CHCH2)4", "note": "No temperature can be given in rev-vdW-DF2, r²SCAN+rVV10, optB88-vdW and RPBE. As the precursor lands, a ligand already lets go of much of its hold on the metal, so its binding includes that, and its first barriers aren't those of the whole molecule. Whether a search finds such a form is partly chance, and can make similar precursors' binding differ by over 2 eV. The precursor's carbon has no sink in the model's main runs, so any that stays shuts the face, and limits the growth by assumption. A lack of deposition by the precursor alone, or a window's upper end, is therefore no sign that it's stable. In the other limit, if its carbon can also become graphite with no barrier, which may be too easy, the precursor alone first goes on depositing at 225 °C in rev-vdW-DF2. Only bare C atoms and chains become graphite, so any other fragments can jam the face, and delay that by over 100 K."}, {"member": "Mo(CH2CHCH2)Cp(CO)2", "note": "No temperature can be given in rev-vdW-DF2, r²SCAN+rVV10, optB88-vdW and RPBE. As the precursor lands, a ligand already lets go of much of its hold on the metal, so its binding includes that, and its first barriers aren't those of the whole molecule. Whether a search finds such a form is partly chance, and can make similar precursors' binding differ by over 2 eV. The precursor's carbon has no sink in the model's main runs, so any that stays shuts the face, and limits the growth by assumption. A lack of deposition by the precursor alone, or a window's upper end, is therefore no sign that it's stable. In the other limit, if its carbon can also become graphite with no barrier, which may be too easy, the precursor alone first goes on depositing at 525 °C in rev-vdW-DF2. Only bare C atoms and chains become graphite, so any other fragments can jam the face, and delay that by over 100 K. Near or below the simulated amounts of O*, DFT's layers rebuild the face or react, so their saturation is unsure, and a real face may go on reacting."}, {"member": "Mo(CH2CHCHCH2)3", "note": "No temperature can be given in rev-vdW-DF2, r²SCAN+rVV10, optB88-vdW and RPBE. As the precursor lands, a ligand already lets go of much of its hold on the metal, so its binding includes that, and its first barriers aren't those of the whole molecule. Whether a search finds such a form is partly chance, and can make similar precursors' binding differ by over 2 eV. The precursor's carbon has no sink in the model's main runs, so any that stays shuts the face, and limits the growth by assumption. A lack of deposition by the precursor alone, or a window's upper end, is therefore no sign that it's stable. In the other limit, if its carbon can also become graphite with no barrier, which may be too easy, the precursor alone first goes on depositing at 125 °C in rev-vdW-DF2. Only bare C atoms and chains become graphite, so any other fragments can jam the face, and delay that by over 100 K."}, {"member": "Mo(CO)6", "note": "Perhaps lower in RPBE. The precursor's carbon has no sink in the model's main runs, so any that stays shuts the face, and limits the growth by assumption. A lack of deposition by the precursor alone, or a window's upper end, is therefore no sign that it's stable. In the other limit, if its carbon can also become graphite with no barrier, which may be too easy, the precursor alone first goes on depositing at 125 °C in rev-vdW-DF2. Only bare C atoms and chains become graphite, so any other fragments can jam the face, and delay that by over 100 K. Near or below the simulated amounts of O*, DFT's layers rebuild the face or react, so their saturation is unsure, and a real face may go on reacting.", "rev-vdW-DF2": 398.0, "r²SCAN+rVV10": 423.0, "optB88-vdW": 398.0}, {"member": "Mo(N(CH3)2)4", "note": "No temperature can be given in rev-vdW-DF2, r²SCAN+rVV10, optB88-vdW and RPBE. The precursor's carbon has no sink in the model's main runs, so any that stays shuts the face, and limits the growth by assumption. A lack of deposition by the precursor alone, or a window's upper end, is therefore no sign that it's stable. In the other limit, if its carbon can also become graphite with no barrier, which may be too easy, the precursor alone first goes on depositing at 525 °C in rev-vdW-DF2. Only bare C atoms and chains become graphite, so any other fragments can jam the face, and delay that by over 100 K."}, {"member": "Mo(PF3)6", "note": "None up to 923 K in rev-vdW-DF2, r²SCAN+rVV10, optB88-vdW and RPBE."}, {"member": "Mo(PhEt)2", "note": "No temperature can be given in r²SCAN+rVV10 and RPBE. With shared crowding, 873 K. The precursor's carbon has no sink in the model's main runs, so any that stays shuts the face, and limits the growth by assumption. A lack of deposition by the precursor alone, or a window's upper end, is therefore no sign that it's stable. In the other limit, if its carbon can also become graphite with no barrier, which may be too easy, the precursor alone first goes on depositing at 200 °C in rev-vdW-DF2. Only bare C atoms and chains become graphite, so any other fragments can jam the face, and delay that by over 100 K.", "rev-vdW-DF2": 923.0, "optB88-vdW": 898.0}, {"member": "Mo(PhMe)2", "note": "No temperature can be given in rev-vdW-DF2, r²SCAN+rVV10, optB88-vdW and RPBE. Its outcome depends on steps whose tops weren't found. The precursor's carbon has no sink in the model's main runs, so any that stays shuts the face, and limits the growth by assumption. A lack of deposition by the precursor alone, or a window's upper end, is therefore no sign that it's stable. In the other limit, if its carbon can also become graphite with no barrier, which may be too easy, the precursor alone first goes on depositing at 100 °C in rev-vdW-DF2. Only bare C atoms and chains become graphite, so any other fragments can jam the face, and delay that by over 100 K."}, {"member": "Mo(acac)3", "note": "No temperature can be given in rev-vdW-DF2, r²SCAN+rVV10, optB88-vdW and RPBE. As the precursor lands, a ligand already lets go of much of its hold on the metal, so its binding includes that, and its first barriers aren't those of the whole molecule. Whether a search finds such a form is partly chance, and can make similar precursors' binding differ by over 2 eV. The precursor's carbon has no sink in the model's main runs, so any that stays shuts the face, and limits the growth by assumption. A lack of deposition by the precursor alone, or a window's upper end, is therefore no sign that it's stable. In the other limit, if its carbon can also become graphite with no barrier, which may be too easy, the precursor alone first goes on depositing at 625 °C in rev-vdW-DF2. Only bare C atoms and chains become graphite, so any other fragments can jam the face, and delay that by over 100 K. Near or below the simulated amounts of O*, DFT's layers rebuild the face or react, so their saturation is unsure, and a real face may go on reacting."}, {"member": "MoBr4", "note": "None up to 923 K in RPBE.", "rev-vdW-DF2": 723.0, "r²SCAN+rVV10": 823.0, "optB88-vdW": 748.0}, {"member": "MoCl4", "note": "None up to 923 K in rev-vdW-DF2, r²SCAN+rVV10, optB88-vdW and RPBE."}, {"member": "MoCl5", "note": "None up to 923 K in rev-vdW-DF2, r²SCAN+rVV10, optB88-vdW and RPBE. MoCl4 leaves as fast as its vapour pressure in the model allows at 50 °C in optB88-vdW. That rate is an upper bound, and the pressure can be several powers of ten off, so any etching, onset or end of growth there is unsure."}, {"member": "MoCp(CO)2(NO)", "note": "No temperature can be given in rev-vdW-DF2, r²SCAN+rVV10, optB88-vdW and RPBE. The precursor's carbon has no sink in the model's main runs, so any that stays shuts the face, and limits the growth by assumption. A lack of deposition by the precursor alone, or a window's upper end, is therefore no sign that it's stable. In the other limit, if its carbon can also become graphite with no barrier, which may be too easy, the precursor alone first goes on depositing at 575 °C in rev-vdW-DF2. Only bare C atoms and chains become graphite, so any other fragments can jam the face, and delay that by over 100 K. Near or below the simulated amounts of O*, DFT's layers rebuild the face or react, so their saturation is unsure, and a real face may go on reacting."}, {"member": "MoCp2Cl2", "note": "No temperature can be given in rev-vdW-DF2, r²SCAN+rVV10, optB88-vdW and RPBE. As the precursor lands, a ligand already lets go of much of its hold on the metal, so its binding includes that, and its first barriers aren't those of the whole molecule. Whether a search finds such a form is partly chance, and can make similar precursors' binding differ by over 2 eV. The precursor's carbon has no sink in the model's main runs, so any that stays shuts the face, and limits the growth by assumption. A lack of deposition by the precursor alone, or a window's upper end, is therefore no sign that it's stable. In the other limit, if its carbon can also become graphite with no barrier, which may be too easy, the precursor alone first goes on depositing at 400 °C in rev-vdW-DF2. Only bare C atoms and chains become graphite, so any other fragments can jam the face, and delay that by over 100 K."}, {"member": "MoH2(EtCp)2", "note": "No temperature can be given in rev-vdW-DF2, r²SCAN+rVV10 and optB88-vdW. As the precursor lands, a ligand already lets go of much of its hold on the metal, so its binding includes that, and its first barriers aren't those of the whole molecule. Whether a search finds such a form is partly chance, and can make similar precursors' binding differ by over 2 eV. The precursor's carbon has no sink in the model's main runs, so any that stays shuts the face, and limits the growth by assumption. A lack of deposition by the precursor alone, or a window's upper end, is therefore no sign that it's stable. In the other limit, if its carbon can also become graphite with no barrier, which may be too easy, the precursor alone first goes on depositing at 200 °C in rev-vdW-DF2. Only bare C atoms and chains become graphite, so any other fragments can jam the face, and delay that by over 100 K.", "RPBE": 398.0}, {"member": "MoH2Cp2", "note": "No temperature can be given in rev-vdW-DF2, r²SCAN+rVV10, optB88-vdW and RPBE. As the precursor lands, a ligand already lets go of much of its hold on the metal, so its binding includes that, and its first barriers aren't those of the whole molecule. Whether a search finds such a form is partly chance, and can make similar precursors' binding differ by over 2 eV. The precursor's carbon has no sink in the model's main runs, so any that stays shuts the face, and limits the growth by assumption. A lack of deposition by the precursor alone, or a window's upper end, is therefore no sign that it's stable. In the other limit, if its carbon can also become graphite with no barrier, which may be too easy, the precursor alone first goes on depositing at 75 °C in rev-vdW-DF2. Only bare C atoms and chains become graphite, so any other fragments can jam the face, and delay that by over 100 K."}, {"member": "MoHCp(CO)3", "note": "No temperature can be given in rev-vdW-DF2, r²SCAN+rVV10 and optB88-vdW. The precursor's carbon has no sink in the model's main runs, so any that stays shuts the face, and limits the growth by assumption. A lack of deposition by the precursor alone, or a window's upper end, is therefore no sign that it's stable. In the other limit, if its carbon can also become graphite with no barrier, which may be too easy, the precursor alone first goes on depositing at 250 °C in rev-vdW-DF2. Only bare C atoms and chains become graphite, so any other fragments can jam the face, and delay that by over 100 K. Near or below the simulated amounts of O*, DFT's layers rebuild the face or react, so their saturation is unsure, and a real face may go on reacting.", "RPBE": 523.0}, {"member": "MoI4", "note": "MoI3 leaves as fast as its vapour pressure in the model allows at 400 to 425 °C in rev-vdW-DF2; 425 to 525 °C in r²SCAN+rVV10; 425 to 450 °C in optB88-vdW. That rate is an upper bound, and the pressure can be several powers of ten off, so any etching, onset or end of growth there is unsure. In rev-vdW-DF2 MoI4's dose is over 10,000 times its vapour pressure at 50 to 75 °C, so it would probably just condense there. The model doesn't let it, so any growth there may be false.", "rev-vdW-DF2": 523.0, "optB88-vdW": 548.0, "RPBE": 448.0}, {"member": "MoO2(acac)2", "note": "No temperature can be given in rev-vdW-DF2, r²SCAN+rVV10, optB88-vdW and RPBE. The precursor's carbon has no sink in the model's main runs, so any that stays shuts the face, and limits the growth by assumption. A lack of deposition by the precursor alone, or a window's upper end, is therefore no sign that it's stable. In the other limit, if its carbon can also become graphite with no barrier, which may be too easy, the precursor alone first goes on depositing at 625 °C in rev-vdW-DF2. Only bare C atoms and chains become graphite, so any other fragments can jam the face, and delay that by over 100 K. Near or below the simulated amounts of O*, DFT's layers rebuild the face or react, so their saturation is unsure, and a real face may go on reacting."}, {"member": "MoO2Br2", "note": "None up to 923 K in rev-vdW-DF2, r²SCAN+rVV10, optB88-vdW and RPBE. Near or below the simulated amounts of O*, DFT's layers rebuild the face or react, so their saturation is unsure, and a real face may go on reacting."}, {"member": "MoO2Cl2", "note": "None up to 923 K in rev-vdW-DF2, r²SCAN+rVV10, optB88-vdW and RPBE. Near or below the simulated amounts of O*, DFT's layers rebuild the face or react, so their saturation is unsure, and a real face may go on reacting."}, {"member": "MoO2I2", "note": "None up to 923 K in rev-vdW-DF2, r²SCAN+rVV10, optB88-vdW and RPBE. In rev-vdW-DF2 MoO2I2's dose is over 10,000 times its vapour pressure at 50 to 75 °C, so it would probably just condense there. The model doesn't let it, so any growth there may be false. Near or below the simulated amounts of O*, DFT's layers rebuild the face or react, so their saturation is unsure, and a real face may go on reacting."}, {"member": "MoOCl3", "note": "None up to 923 K in r²SCAN+rVV10, optB88-vdW and RPBE. MoCl3 or MoCl4 or MoOCl2 leaves as fast as its vapour pressure in the model allows at 50 to 150 and 350 to 375 °C in optB88-vdW. That rate is an upper bound, and the pressure can be several powers of ten off, so any etching, onset or end of growth there is unsure. Near or below the simulated amounts of O*, DFT's layers rebuild the face or react, so their saturation is unsure, and a real face may go on reacting.", "rev-vdW-DF2": 648.0}, {"member": "MoOCl4", "note": "None up to 923 K in rev-vdW-DF2, r²SCAN+rVV10, optB88-vdW and RPBE. Near or below the simulated amounts of O*, DFT's layers rebuild the face or react, so their saturation is unsure, and a real face may go on reacting."}]}, {"quantity": "the lowest temperature at which one dose of the precursor by itself leaves a C atom a nm² in broken ligands, in K", "methods_and_checks": ["Our own mean-field simulations of thermal ALD on one face of the film, every 25 °C from 50 to 650 °C, with rate constants from plane-wave DFT: rev-vdW-DF2's structures and vibrations, and each functional's single points. Doses are 10 Pa of the precursor for 2 s and 100 Pa of each co-reactant for 10 s. optB88-vdW is close kin to rev-vdW-DF2, and RPBE has no dispersion, which can give a molecule a false barrier to landing. The model has only the film's own surface and buries free carbon only where a quantity says so, so it can miss the decomposition that ends a real window. It assumes that by-products never return, so that an uphill cycle can run, that a dose of Si or B limits itself, and that just one layer of a compound film can react in a cycle, and mixes freely. It also assumes that H and a co-reactant's own species don't crowd the precursor's, though in DFT's layers they do. Many windows rest on that, so a note gives rev-vdW-DF2's value with shared crowding where it differs. Each cycle has its own list of steps, whose choice can change a carbon-bearing precursor's growth hundreds of times, and decide whether there is any. A full layer can jam, since a step's products need their whole size in it, which can give a false lack of growth. Growth can be very sensitive to those sizes: making one residue 7% smaller cut one cycle's a hundredfold, and giving fragments that differ only in H their own sizes, in place of one, moved some onsets by over 200 K, in several functionals alike. Growth counts as the film's where it's near its composition, the precursor doesn't go on depositing with its residues, and no one foreign solid stays favoured, with over one atom a nm² of its foreign elements on the face, through all the doses (in unlimited growth, the precursor's) of the last cycle, or of most of the last ones where they swing. One usually is after some dose, so a real film may be impure. Growth doesn't count as self-limited where a longer dose of the precursor, or of a co-reactant with Al or Zn, was found to raise the deposit steeply, to several layers. All four functionals put every checked deposition from a halide, a carbonyl or RuO4 too far uphill, by about half of its enthalpy's mean size, so a lack of growth, or etching, may be false even where they agree. This model missed our pass mark against published processes (70% of each outcome right, and temperatures within 50 K, better than guessing their median and 75% in order). So did an earlier version, whose cases guided its changes. It ran at its own doses, on flat faces, and is fitted to no case, but wasn't built blind to any. Growth counted, self-limited or not, at any temperature that the paper tried, unless one foreign solid stayed favoured. The figures are rev-vdW-DF2's. Its new cases are too few for a pass. Of 6 processes that grew the metal, it grew it in 3, but all of those are just old cases with one more dose. In 6 that grew an oxide or a nitride, it grew no metal, but nothing else either. For 7 precursors, its temperatures of decomposition were a mean 219 K from the published ones (42% of the absolute temperature; +162 K with its sign), or 120 K (23%; +40 K) if their carbon can become graphite, against 85 K for guessing their median. Many of the published ones are only upper bounds, and one is disputed. On the old cases, which are no test of the changes, it grew the metal in 19 of the 24 that did (RPBE in 4, and rev-vdW-DF2 in 2 if every adsorbate crowds every other), and wrongly in 3 of the 11 that didn't. It was off by 78 K (16%; +58 K) in 18 lowest reported temperatures of growth, against 47 K for guessing, and by 267 K (50%; +255 K) in 8 of decomposition, or 126 K (24%; +37 K) with graphite, against 86 K. Temperatures outside 50 to 650 °C count as those ends, and without graphite 9 of the 15 precursors didn't decompose below 650 °C. Most of the processes that grew the metal burn the ligands of Ru, Rh or Ir, and none confirms the model's growth from a chloride, or of a silicide or an aluminide. The model also missed our pass mark on published processes for Co, Cu, Ni, Pt, W and four nitrides, with no silicide or aluminide among them. They were listed beforehand, but the model was then changed after runs on closely related cycles, and a few weren't calculated. In rev-vdW-DF2 it grew the metal in 13 of 15 that did (7 if every adsorbate crowds every other, and 4 in RPBE), though two of those were only a Cu precursor's own decomposition. The count stayed at 13 until more of nitrogen's steps were added, which made it 14, but that came after these results had been seen, so the gain is no test. It grew the metal in just 2 of 12 more that had been set aside as poorer tests. It grew a conducting nitride in 2 of 10 that did, and only from 450 °C. Of 28 that gave an oxide, another nitride or nothing, it wrongly grew the conductor in 11 (4 with that crowding), and nothing in 14. With O₂ or O₃ as the only co-reactant, all 12 processes of Co, Cu, Ni and W really gave oxides, but it gave the metal in 7. It was off by a mean 122 K (23% of the absolute temperature; +89 K with its sign) in 11 lowest reported temperatures of growth, most of all on the nitrides, against 79 K for guessing their median. In 11 temperatures of decomposition, many only bounds and none on Cu or Ni, it was off by 264 K (51%; +264 K), or 135 K (26%; +84 K) with graphite, against 66 K. Those figures count as 650 °C the 2 that didn't grow below that, and the 7 that didn't decompose (1 with graphite)."], "members": [{"member": "Mo((CH3)3CN)2(N(CH3)2)2", "note": "None up to 923 K in RPBE. Perhaps lower in rev-vdW-DF2, r²SCAN+rVV10 and optB88-vdW. The precursor's carbon has no sink in the model's main runs, so any that stays shuts the face, and limits the growth by assumption. A lack of deposition by the precursor alone, or a window's upper end, is therefore no sign that it's stable. In the other limit, if its carbon can also become graphite with no barrier, which may be too easy, the precursor alone first goes on depositing at 550 °C in rev-vdW-DF2. Only bare C atoms and chains become graphite, so any other fragments can jam the face, and delay that by over 100 K."}, {"member": "Mo((CH3)3CN)2Cl2", "note": "Perhaps lower in rev-vdW-DF2, r²SCAN+rVV10, optB88-vdW and RPBE. The precursor's carbon has no sink in the model's main runs, so any that stays shuts the face, and limits the growth by assumption. A lack of deposition by the precursor alone, or a window's upper end, is therefore no sign that it's stable. In the other limit, if its carbon can also become graphite with no barrier, which may be too easy, the precursor alone first goes on depositing at 625 °C in rev-vdW-DF2. Only bare C atoms and chains become graphite, so any other fragments can jam the face, and delay that by over 100 K."}, {"member": "Mo(C6H6)(CO)3", "note": "At 350 °C in rev-vdW-DF2 the deposit rises in step with the precursor's dose, though the precursor alone deposits almost nothing. That run has only the shared steps, and may crowd the precursor's own O, N or Si differently, so either result may be false. The precursor's carbon has no sink in the model's main runs, so any that stays shuts the face, and limits the growth by assumption. A lack of deposition by the precursor alone, or a window's upper end, is therefore no sign that it's stable. In the other limit, if its carbon can also become graphite with no barrier, which may be too easy, the precursor alone first goes on depositing at 225 °C in rev-vdW-DF2. Only bare C atoms and chains become graphite, so any other fragments can jam the face, and delay that by over 100 K. Near or below the simulated amounts of O*, DFT's layers rebuild the face or react, so their saturation is unsure, and a real face may go on reacting.", "rev-vdW-DF2": 473.0, "r²SCAN+rVV10": 498.0, "optB88-vdW": 473.0, "RPBE": 373.0}, {"member": "Mo(C6H6)2", "note": "Perhaps lower in rev-vdW-DF2, r²SCAN+rVV10, optB88-vdW and RPBE. The precursor's carbon has no sink in the model's main runs, so any that stays shuts the face, and limits the growth by assumption. A lack of deposition by the precursor alone, or a window's upper end, is therefore no sign that it's stable. In the other limit, if its carbon can also become graphite with no barrier, which may be too easy, the precursor alone first goes on depositing at 150 °C in rev-vdW-DF2. Only bare C atoms and chains become graphite, so any other fragments can jam the face, and delay that by over 100 K."}, {"member": "Mo(CH2CHCH2)4", "note": "Perhaps lower in rev-vdW-DF2, r²SCAN+rVV10, optB88-vdW and RPBE. As the precursor lands, a ligand already lets go of much of its hold on the metal, so its binding includes that, and its first barriers aren't those of the whole molecule. Whether a search finds such a form is partly chance, and can make similar precursors' binding differ by over 2 eV. The precursor's carbon has no sink in the model's main runs, so any that stays shuts the face, and limits the growth by assumption. A lack of deposition by the precursor alone, or a window's upper end, is therefore no sign that it's stable. In the other limit, if its carbon can also become graphite with no barrier, which may be too easy, the precursor alone first goes on depositing at 225 °C in rev-vdW-DF2. Only bare C atoms and chains become graphite, so any other fragments can jam the face, and delay that by over 100 K."}, {"member": "Mo(CH2CHCH2)Cp(CO)2", "note": "Perhaps lower in rev-vdW-DF2, r²SCAN+rVV10, optB88-vdW and RPBE. As the precursor lands, a ligand already lets go of much of its hold on the metal, so its binding includes that, and its first barriers aren't those of the whole molecule. Whether a search finds such a form is partly chance, and can make similar precursors' binding differ by over 2 eV. The precursor's carbon has no sink in the model's main runs, so any that stays shuts the face, and limits the growth by assumption. A lack of deposition by the precursor alone, or a window's upper end, is therefore no sign that it's stable. In the other limit, if its carbon can also become graphite with no barrier, which may be too easy, the precursor alone first goes on depositing at 525 °C in rev-vdW-DF2. Only bare C atoms and chains become graphite, so any other fragments can jam the face, and delay that by over 100 K. Near or below the simulated amounts of O*, DFT's layers rebuild the face or react, so their saturation is unsure, and a real face may go on reacting."}, {"member": "Mo(CH2CHCHCH2)3", "note": "Perhaps lower in rev-vdW-DF2, r²SCAN+rVV10, optB88-vdW and RPBE. As the precursor lands, a ligand already lets go of much of its hold on the metal, so its binding includes that, and its first barriers aren't those of the whole molecule. Whether a search finds such a form is partly chance, and can make similar precursors' binding differ by over 2 eV. The precursor's carbon has no sink in the model's main runs, so any that stays shuts the face, and limits the growth by assumption. A lack of deposition by the precursor alone, or a window's upper end, is therefore no sign that it's stable. In the other limit, if its carbon can also become graphite with no barrier, which may be too easy, the precursor alone first goes on depositing at 125 °C in rev-vdW-DF2. Only bare C atoms and chains become graphite, so any other fragments can jam the face, and delay that by over 100 K."}, {"member": "Mo(CO)6", "note": "The precursor's carbon has no sink in the model's main runs, so any that stays shuts the face, and limits the growth by assumption. A lack of deposition by the precursor alone, or a window's upper end, is therefore no sign that it's stable. In the other limit, if its carbon can also become graphite with no barrier, which may be too easy, the precursor alone first goes on depositing at 125 °C in rev-vdW-DF2. Only bare C atoms and chains become graphite, so any other fragments can jam the face, and delay that by over 100 K. Near or below the simulated amounts of O*, DFT's layers rebuild the face or react, so their saturation is unsure, and a real face may go on reacting.", "rev-vdW-DF2": 473.0, "r²SCAN+rVV10": 523.0, "optB88-vdW": 448.0, "RPBE": 398.0}, {"member": "Mo(N(CH3)2)4", "note": "Perhaps lower in rev-vdW-DF2, r²SCAN+rVV10, optB88-vdW and RPBE. The precursor's carbon has no sink in the model's main runs, so any that stays shuts the face, and limits the growth by assumption. A lack of deposition by the precursor alone, or a window's upper end, is therefore no sign that it's stable. In the other limit, if its carbon can also become graphite with no barrier, which may be too easy, the precursor alone first goes on depositing at 525 °C in rev-vdW-DF2. Only bare C atoms and chains become graphite, so any other fragments can jam the face, and delay that by over 100 K."}, {"member": "Mo(PhEt)2", "note": "None up to 923 K in RPBE. Perhaps lower in rev-vdW-DF2, r²SCAN+rVV10 and optB88-vdW. The precursor's carbon has no sink in the model's main runs, so any that stays shuts the face, and limits the growth by assumption. A lack of deposition by the precursor alone, or a window's upper end, is therefore no sign that it's stable. In the other limit, if its carbon can also become graphite with no barrier, which may be too easy, the precursor alone first goes on depositing at 200 °C in rev-vdW-DF2. Only bare C atoms and chains become graphite, so any other fragments can jam the face, and delay that by over 100 K."}, {"member": "Mo(PhMe)2", "note": "None up to 923 K in RPBE. Perhaps lower in rev-vdW-DF2, r²SCAN+rVV10 and optB88-vdW. Its outcome depends on steps whose tops weren't found. The precursor's carbon has no sink in the model's main runs, so any that stays shuts the face, and limits the growth by assumption. A lack of deposition by the precursor alone, or a window's upper end, is therefore no sign that it's stable. In the other limit, if its carbon can also become graphite with no barrier, which may be too easy, the precursor alone first goes on depositing at 100 °C in rev-vdW-DF2. Only bare C atoms and chains become graphite, so any other fragments can jam the face, and delay that by over 100 K."}, {"member": "Mo(acac)3", "note": "Perhaps lower in RPBE. With shared crowding, 373 K. As the precursor lands, a ligand already lets go of much of its hold on the metal, so its binding includes that, and its first barriers aren't those of the whole molecule. Whether a search finds such a form is partly chance, and can make similar precursors' binding differ by over 2 eV. The precursor's carbon has no sink in the model's main runs, so any that stays shuts the face, and limits the growth by assumption. A lack of deposition by the precursor alone, or a window's upper end, is therefore no sign that it's stable. In the other limit, if its carbon can also become graphite with no barrier, which may be too easy, the precursor alone first goes on depositing at 625 °C in rev-vdW-DF2. Only bare C atoms and chains become graphite, so any other fragments can jam the face, and delay that by over 100 K. Near or below the simulated amounts of O*, DFT's layers rebuild the face or react, so their saturation is unsure, and a real face may go on reacting.", "rev-vdW-DF2": 348.0, "r²SCAN+rVV10": 423.0, "optB88-vdW": 348.0}, {"member": "MoCp(CO)2(NO)", "note": "The precursor's carbon has no sink in the model's main runs, so any that stays shuts the face, and limits the growth by assumption. A lack of deposition by the precursor alone, or a window's upper end, is therefore no sign that it's stable. In the other limit, if its carbon can also become graphite with no barrier, which may be too easy, the precursor alone first goes on depositing at 575 °C in rev-vdW-DF2. Only bare C atoms and chains become graphite, so any other fragments can jam the face, and delay that by over 100 K. Near or below the simulated amounts of O*, DFT's layers rebuild the face or react, so their saturation is unsure, and a real face may go on reacting.", "rev-vdW-DF2": 673.0, "r²SCAN+rVV10": 723.0, "optB88-vdW": 698.0, "RPBE": 648.0}, {"member": "MoCp2Cl2", "note": "Perhaps lower in rev-vdW-DF2, r²SCAN+rVV10, optB88-vdW and RPBE. As the precursor lands, a ligand already lets go of much of its hold on the metal, so its binding includes that, and its first barriers aren't those of the whole molecule. Whether a search finds such a form is partly chance, and can make similar precursors' binding differ by over 2 eV. The precursor's carbon has no sink in the model's main runs, so any that stays shuts the face, and limits the growth by assumption. A lack of deposition by the precursor alone, or a window's upper end, is therefore no sign that it's stable. In the other limit, if its carbon can also become graphite with no barrier, which may be too easy, the precursor alone first goes on depositing at 400 °C in rev-vdW-DF2. Only bare C atoms and chains become graphite, so any other fragments can jam the face, and delay that by over 100 K."}, {"member": "MoH2(EtCp)2", "note": "Perhaps lower in rev-vdW-DF2, r²SCAN+rVV10, optB88-vdW and RPBE. As the precursor lands, a ligand already lets go of much of its hold on the metal, so its binding includes that, and its first barriers aren't those of the whole molecule. Whether a search finds such a form is partly chance, and can make similar precursors' binding differ by over 2 eV. The precursor's carbon has no sink in the model's main runs, so any that stays shuts the face, and limits the growth by assumption. A lack of deposition by the precursor alone, or a window's upper end, is therefore no sign that it's stable. In the other limit, if its carbon can also become graphite with no barrier, which may be too easy, the precursor alone first goes on depositing at 200 °C in rev-vdW-DF2. Only bare C atoms and chains become graphite, so any other fragments can jam the face, and delay that by over 100 K."}, {"member": "MoH2Cp2", "note": "Perhaps lower in rev-vdW-DF2, r²SCAN+rVV10, optB88-vdW and RPBE. As the precursor lands, a ligand already lets go of much of its hold on the metal, so its binding includes that, and its first barriers aren't those of the whole molecule. Whether a search finds such a form is partly chance, and can make similar precursors' binding differ by over 2 eV. The precursor's carbon has no sink in the model's main runs, so any that stays shuts the face, and limits the growth by assumption. A lack of deposition by the precursor alone, or a window's upper end, is therefore no sign that it's stable. In the other limit, if its carbon can also become graphite with no barrier, which may be too easy, the precursor alone first goes on depositing at 75 °C in rev-vdW-DF2. Only bare C atoms and chains become graphite, so any other fragments can jam the face, and delay that by over 100 K."}, {"member": "MoHCp(CO)3", "note": "With shared crowding, 473 K. The precursor's carbon has no sink in the model's main runs, so any that stays shuts the face, and limits the growth by assumption. A lack of deposition by the precursor alone, or a window's upper end, is therefore no sign that it's stable. In the other limit, if its carbon can also become graphite with no barrier, which may be too easy, the precursor alone first goes on depositing at 250 °C in rev-vdW-DF2. Only bare C atoms and chains become graphite, so any other fragments can jam the face, and delay that by over 100 K. Near or below the simulated amounts of O*, DFT's layers rebuild the face or react, so their saturation is unsure, and a real face may go on reacting.", "rev-vdW-DF2": 523.0, "r²SCAN+rVV10": 548.0, "optB88-vdW": 498.0, "RPBE": 448.0}, {"member": "MoO2(acac)2", "note": "Perhaps lower in rev-vdW-DF2, r²SCAN+rVV10, optB88-vdW and RPBE. The precursor's carbon has no sink in the model's main runs, so any that stays shuts the face, and limits the growth by assumption. A lack of deposition by the precursor alone, or a window's upper end, is therefore no sign that it's stable. In the other limit, if its carbon can also become graphite with no barrier, which may be too easy, the precursor alone first goes on depositing at 625 °C in rev-vdW-DF2. Only bare C atoms and chains become graphite, so any other fragments can jam the face, and delay that by over 100 K. Near or below the simulated amounts of O*, DFT's layers rebuild the face or react, so their saturation is unsure, and a real face may go on reacting."}]}, {"quantity": "the lowest temperature at which the precursor by itself goes on depositing if its carbon can also become graphite with no barrier, in K", "methods_and_checks": ["Our own mean-field simulations of thermal ALD on one face of the film, every 25 °C from 50 to 650 °C, with rate constants from plane-wave DFT: rev-vdW-DF2's structures and vibrations, and each functional's single points. Doses are 10 Pa of the precursor for 2 s and 100 Pa of each co-reactant for 10 s. optB88-vdW is close kin to rev-vdW-DF2, and RPBE has no dispersion, which can give a molecule a false barrier to landing. The model has only the film's own surface and buries free carbon only where a quantity says so, so it can miss the decomposition that ends a real window. It assumes that by-products never return, so that an uphill cycle can run, that a dose of Si or B limits itself, and that just one layer of a compound film can react in a cycle, and mixes freely. It also assumes that H and a co-reactant's own species don't crowd the precursor's, though in DFT's layers they do. Many windows rest on that, so a note gives rev-vdW-DF2's value with shared crowding where it differs. Each cycle has its own list of steps, whose choice can change a carbon-bearing precursor's growth hundreds of times, and decide whether there is any. A full layer can jam, since a step's products need their whole size in it, which can give a false lack of growth. Growth can be very sensitive to those sizes: making one residue 7% smaller cut one cycle's a hundredfold, and giving fragments that differ only in H their own sizes, in place of one, moved some onsets by over 200 K, in several functionals alike. Growth counts as the film's where it's near its composition, the precursor doesn't go on depositing with its residues, and no one foreign solid stays favoured, with over one atom a nm² of its foreign elements on the face, through all the doses (in unlimited growth, the precursor's) of the last cycle, or of most of the last ones where they swing. One usually is after some dose, so a real film may be impure. Growth doesn't count as self-limited where a longer dose of the precursor, or of a co-reactant with Al or Zn, was found to raise the deposit steeply, to several layers. All four functionals put every checked deposition from a halide, a carbonyl or RuO4 too far uphill, by about half of its enthalpy's mean size, so a lack of growth, or etching, may be false even where they agree. This model missed our pass mark against published processes (70% of each outcome right, and temperatures within 50 K, better than guessing their median and 75% in order). So did an earlier version, whose cases guided its changes. It ran at its own doses, on flat faces, and is fitted to no case, but wasn't built blind to any. Growth counted, self-limited or not, at any temperature that the paper tried, unless one foreign solid stayed favoured. The figures are rev-vdW-DF2's. Its new cases are too few for a pass. Of 6 processes that grew the metal, it grew it in 3, but all of those are just old cases with one more dose. In 6 that grew an oxide or a nitride, it grew no metal, but nothing else either. For 7 precursors, its temperatures of decomposition were a mean 219 K from the published ones (42% of the absolute temperature; +162 K with its sign), or 120 K (23%; +40 K) if their carbon can become graphite, against 85 K for guessing their median. Many of the published ones are only upper bounds, and one is disputed. On the old cases, which are no test of the changes, it grew the metal in 19 of the 24 that did (RPBE in 4, and rev-vdW-DF2 in 2 if every adsorbate crowds every other), and wrongly in 3 of the 11 that didn't. It was off by 78 K (16%; +58 K) in 18 lowest reported temperatures of growth, against 47 K for guessing, and by 267 K (50%; +255 K) in 8 of decomposition, or 126 K (24%; +37 K) with graphite, against 86 K. Temperatures outside 50 to 650 °C count as those ends, and without graphite 9 of the 15 precursors didn't decompose below 650 °C. Most of the processes that grew the metal burn the ligands of Ru, Rh or Ir, and none confirms the model's growth from a chloride, or of a silicide or an aluminide. The model also missed our pass mark on published processes for Co, Cu, Ni, Pt, W and four nitrides, with no silicide or aluminide among them. They were listed beforehand, but the model was then changed after runs on closely related cycles, and a few weren't calculated. In rev-vdW-DF2 it grew the metal in 13 of 15 that did (7 if every adsorbate crowds every other, and 4 in RPBE), though two of those were only a Cu precursor's own decomposition. The count stayed at 13 until more of nitrogen's steps were added, which made it 14, but that came after these results had been seen, so the gain is no test. It grew the metal in just 2 of 12 more that had been set aside as poorer tests. It grew a conducting nitride in 2 of 10 that did, and only from 450 °C. Of 28 that gave an oxide, another nitride or nothing, it wrongly grew the conductor in 11 (4 with that crowding), and nothing in 14. With O₂ or O₃ as the only co-reactant, all 12 processes of Co, Cu, Ni and W really gave oxides, but it gave the metal in 7. It was off by a mean 122 K (23% of the absolute temperature; +89 K with its sign) in 11 lowest reported temperatures of growth, most of all on the nitrides, against 79 K for guessing their median. In 11 temperatures of decomposition, many only bounds and none on Cu or Ni, it was off by 264 K (51%; +264 K), or 135 K (26%; +84 K) with graphite, against 66 K. Those figures count as 650 °C the 2 that didn't grow below that, and the 7 that didn't decompose (1 with graphite)."], "members": [{"member": "Mo((CH3)3CN)2(N(CH3)2)2", "note": "No temperature can be given in RPBE. The precursor's carbon has no sink in the model's main runs, so any that stays shuts the face, and limits the growth by assumption. A lack of deposition by the precursor alone, or a window's upper end, is therefore no sign that it's stable. In the other limit, if its carbon can also become graphite with no barrier, which may be too easy, the precursor alone first goes on depositing at 550 °C in rev-vdW-DF2. Only bare C atoms and chains become graphite, so any other fragments can jam the face, and delay that by over 100 K.", "rev-vdW-DF2": 823.0, "r²SCAN+rVV10": 873.0, "optB88-vdW": 823.0}, {"member": "Mo((CH3)3CN)2Cl2", "note": "No temperature can be given in RPBE. With shared crowding, none. The precursor's carbon has no sink in the model's main runs, so any that stays shuts the face, and limits the growth by assumption. A lack of deposition by the precursor alone, or a window's upper end, is therefore no sign that it's stable. In the other limit, if its carbon can also become graphite with no barrier, which may be too easy, the precursor alone first goes on depositing at 625 °C in rev-vdW-DF2. Only bare C atoms and chains become graphite, so any other fragments can jam the face, and delay that by over 100 K.", "rev-vdW-DF2": 898.0, "r²SCAN+rVV10": 873.0, "optB88-vdW": 898.0}, {"member": "Mo(C6H6)(CO)3", "note": "At 350 °C in rev-vdW-DF2 the deposit rises in step with the precursor's dose, though the precursor alone deposits almost nothing. That run has only the shared steps, and may crowd the precursor's own O, N or Si differently, so either result may be false. The precursor's carbon has no sink in the model's main runs, so any that stays shuts the face, and limits the growth by assumption. A lack of deposition by the precursor alone, or a window's upper end, is therefore no sign that it's stable. In the other limit, if its carbon can also become graphite with no barrier, which may be too easy, the precursor alone first goes on depositing at 225 °C in rev-vdW-DF2. Only bare C atoms and chains become graphite, so any other fragments can jam the face, and delay that by over 100 K. Near or below the simulated amounts of O*, DFT's layers rebuild the face or react, so their saturation is unsure, and a real face may go on reacting.", "rev-vdW-DF2": 498.0, "r²SCAN+rVV10": 523.0, "optB88-vdW": 498.0, "RPBE": 373.0}, {"member": "Mo(C6H6)2", "note": "Perhaps lower in RPBE. The precursor's carbon has no sink in the model's main runs, so any that stays shuts the face, and limits the growth by assumption. A lack of deposition by the precursor alone, or a window's upper end, is therefore no sign that it's stable. In the other limit, if its carbon can also become graphite with no barrier, which may be too easy, the precursor alone first goes on depositing at 150 °C in rev-vdW-DF2. Only bare C atoms and chains become graphite, so any other fragments can jam the face, and delay that by over 100 K.", "rev-vdW-DF2": 423.0, "r²SCAN+rVV10": 423.0, "optB88-vdW": 423.0}, {"member": "Mo(CH2CHCH2)4", "note": "As the precursor lands, a ligand already lets go of much of its hold on the metal, so its binding includes that, and its first barriers aren't those of the whole molecule. Whether a search finds such a form is partly chance, and can make similar precursors' binding differ by over 2 eV. The precursor's carbon has no sink in the model's main runs, so any that stays shuts the face, and limits the growth by assumption. A lack of deposition by the precursor alone, or a window's upper end, is therefore no sign that it's stable. In the other limit, if its carbon can also become graphite with no barrier, which may be too easy, the precursor alone first goes on depositing at 225 °C in rev-vdW-DF2. Only bare C atoms and chains become graphite, so any other fragments can jam the face, and delay that by over 100 K.", "rev-vdW-DF2": 498.0, "r²SCAN+rVV10": 523.0, "optB88-vdW": 448.0, "RPBE": 448.0}, {"member": "Mo(CH2CHCH2)Cp(CO)2", "note": "With shared crowding, 748 K. As the precursor lands, a ligand already lets go of much of its hold on the metal, so its binding includes that, and its first barriers aren't those of the whole molecule. Whether a search finds such a form is partly chance, and can make similar precursors' binding differ by over 2 eV. The precursor's carbon has no sink in the model's main runs, so any that stays shuts the face, and limits the growth by assumption. A lack of deposition by the precursor alone, or a window's upper end, is therefore no sign that it's stable. In the other limit, if its carbon can also become graphite with no barrier, which may be too easy, the precursor alone first goes on depositing at 525 °C in rev-vdW-DF2. Only bare C atoms and chains become graphite, so any other fragments can jam the face, and delay that by over 100 K. Near or below the simulated amounts of O*, DFT's layers rebuild the face or react, so their saturation is unsure, and a real face may go on reacting.", "rev-vdW-DF2": 798.0, "r²SCAN+rVV10": 873.0, "optB88-vdW": 823.0}, {"member": "Mo(CH2CHCHCH2)3", "note": "As the precursor lands, a ligand already lets go of much of its hold on the metal, so its binding includes that, and its first barriers aren't those of the whole molecule. Whether a search finds such a form is partly chance, and can make similar precursors' binding differ by over 2 eV. The precursor's carbon has no sink in the model's main runs, so any that stays shuts the face, and limits the growth by assumption. A lack of deposition by the precursor alone, or a window's upper end, is therefore no sign that it's stable. In the other limit, if its carbon can also become graphite with no barrier, which may be too easy, the precursor alone first goes on depositing at 125 °C in rev-vdW-DF2. Only bare C atoms and chains become graphite, so any other fragments can jam the face, and delay that by over 100 K.", "rev-vdW-DF2": 398.0, "r²SCAN+rVV10": 423.0, "optB88-vdW": 348.0, "RPBE": 348.0}, {"member": "Mo(CO)6", "note": "Perhaps lower in RPBE. The precursor's carbon has no sink in the model's main runs, so any that stays shuts the face, and limits the growth by assumption. A lack of deposition by the precursor alone, or a window's upper end, is therefore no sign that it's stable. In the other limit, if its carbon can also become graphite with no barrier, which may be too easy, the precursor alone first goes on depositing at 125 °C in rev-vdW-DF2. Only bare C atoms and chains become graphite, so any other fragments can jam the face, and delay that by over 100 K. Near or below the simulated amounts of O*, DFT's layers rebuild the face or react, so their saturation is unsure, and a real face may go on reacting.", "rev-vdW-DF2": 398.0, "r²SCAN+rVV10": 423.0, "optB88-vdW": 398.0}, {"member": "Mo(N(CH3)2)4", "note": "No temperature can be given in RPBE. The precursor's carbon has no sink in the model's main runs, so any that stays shuts the face, and limits the growth by assumption. A lack of deposition by the precursor alone, or a window's upper end, is therefore no sign that it's stable. In the other limit, if its carbon can also become graphite with no barrier, which may be too easy, the precursor alone first goes on depositing at 525 °C in rev-vdW-DF2. Only bare C atoms and chains become graphite, so any other fragments can jam the face, and delay that by over 100 K.", "rev-vdW-DF2": 798.0, "r²SCAN+rVV10": 848.0, "optB88-vdW": 798.0}, {"member": "Mo(PhEt)2", "note": "No temperature can be given in RPBE. The precursor's carbon has no sink in the model's main runs, so any that stays shuts the face, and limits the growth by assumption. A lack of deposition by the precursor alone, or a window's upper end, is therefore no sign that it's stable. In the other limit, if its carbon can also become graphite with no barrier, which may be too easy, the precursor alone first goes on depositing at 200 °C in rev-vdW-DF2. Only bare C atoms and chains become graphite, so any other fragments can jam the face, and delay that by over 100 K.", "rev-vdW-DF2": 473.0, "r²SCAN+rVV10": 523.0, "optB88-vdW": 473.0}, {"member": "Mo(PhMe)2", "note": "No temperature can be given in RPBE. Its outcome depends on steps whose tops weren't found. The precursor's carbon has no sink in the model's main runs, so any that stays shuts the face, and limits the growth by assumption. A lack of deposition by the precursor alone, or a window's upper end, is therefore no sign that it's stable. In the other limit, if its carbon can also become graphite with no barrier, which may be too easy, the precursor alone first goes on depositing at 100 °C in rev-vdW-DF2. Only bare C atoms and chains become graphite, so any other fragments can jam the face, and delay that by over 100 K.", "rev-vdW-DF2": 373.0, "r²SCAN+rVV10": 373.0, "optB88-vdW": 373.0}, {"member": "Mo(acac)3", "note": "No temperature can be given in r²SCAN+rVV10 and RPBE. As the precursor lands, a ligand already lets go of much of its hold on the metal, so its binding includes that, and its first barriers aren't those of the whole molecule. Whether a search finds such a form is partly chance, and can make similar precursors' binding differ by over 2 eV. The precursor's carbon has no sink in the model's main runs, so any that stays shuts the face, and limits the growth by assumption. A lack of deposition by the precursor alone, or a window's upper end, is therefore no sign that it's stable. In the other limit, if its carbon can also become graphite with no barrier, which may be too easy, the precursor alone first goes on depositing at 625 °C in rev-vdW-DF2. Only bare C atoms and chains become graphite, so any other fragments can jam the face, and delay that by over 100 K. Near or below the simulated amounts of O*, DFT's layers rebuild the face or react, so their saturation is unsure, and a real face may go on reacting.", "rev-vdW-DF2": 898.0, "optB88-vdW": 898.0}, {"member": "MoCp(CO)2(NO)", "note": "The precursor's carbon has no sink in the model's main runs, so any that stays shuts the face, and limits the growth by assumption. A lack of deposition by the precursor alone, or a window's upper end, is therefore no sign that it's stable. In the other limit, if its carbon can also become graphite with no barrier, which may be too easy, the precursor alone first goes on depositing at 575 °C in rev-vdW-DF2. Only bare C atoms and chains become graphite, so any other fragments can jam the face, and delay that by over 100 K. Near or below the simulated amounts of O*, DFT's layers rebuild the face or react, so their saturation is unsure, and a real face may go on reacting.", "rev-vdW-DF2": 848.0, "r²SCAN+rVV10": 923.0, "optB88-vdW": 823.0, "RPBE": 873.0}, {"member": "MoCp2Cl2", "note": "As the precursor lands, a ligand already lets go of much of its hold on the metal, so its binding includes that, and its first barriers aren't those of the whole molecule. Whether a search finds such a form is partly chance, and can make similar precursors' binding differ by over 2 eV. The precursor's carbon has no sink in the model's main runs, so any that stays shuts the face, and limits the growth by assumption. A lack of deposition by the precursor alone, or a window's upper end, is therefore no sign that it's stable. In the other limit, if its carbon can also become graphite with no barrier, which may be too easy, the precursor alone first goes on depositing at 400 °C in rev-vdW-DF2. Only bare C atoms and chains become graphite, so any other fragments can jam the face, and delay that by over 100 K.", "rev-vdW-DF2": 673.0, "r²SCAN+rVV10": 548.0, "optB88-vdW": 673.0, "RPBE": 698.0}, {"member": "MoH2(EtCp)2", "note": "As the precursor lands, a ligand already lets go of much of its hold on the metal, so its binding includes that, and its first barriers aren't those of the whole molecule. Whether a search finds such a form is partly chance, and can make similar precursors' binding differ by over 2 eV. The precursor's carbon has no sink in the model's main runs, so any that stays shuts the face, and limits the growth by assumption. A lack of deposition by the precursor alone, or a window's upper end, is therefore no sign that it's stable. In the other limit, if its carbon can also become graphite with no barrier, which may be too easy, the precursor alone first goes on depositing at 200 °C in rev-vdW-DF2. Only bare C atoms and chains become graphite, so any other fragments can jam the face, and delay that by over 100 K.", "rev-vdW-DF2": 473.0, "r²SCAN+rVV10": 498.0, "optB88-vdW": 473.0, "RPBE": 423.0}, {"member": "MoH2Cp2", "note": "With shared crowding, 473 K. As the precursor lands, a ligand already lets go of much of its hold on the metal, so its binding includes that, and its first barriers aren't those of the whole molecule. Whether a search finds such a form is partly chance, and can make similar precursors' binding differ by over 2 eV. The precursor's carbon has no sink in the model's main runs, so any that stays shuts the face, and limits the growth by assumption. A lack of deposition by the precursor alone, or a window's upper end, is therefore no sign that it's stable. In the other limit, if its carbon can also become graphite with no barrier, which may be too easy, the precursor alone first goes on depositing at 75 °C in rev-vdW-DF2. Only bare C atoms and chains become graphite, so any other fragments can jam the face, and delay that by over 100 K.", "rev-vdW-DF2": 348.0, "r²SCAN+rVV10": 373.0, "optB88-vdW": 448.0, "RPBE": 373.0}, {"member": "MoHCp(CO)3", "note": "With shared crowding, 473 K. The precursor's carbon has no sink in the model's main runs, so any that stays shuts the face, and limits the growth by assumption. A lack of deposition by the precursor alone, or a window's upper end, is therefore no sign that it's stable. In the other limit, if its carbon can also become graphite with no barrier, which may be too easy, the precursor alone first goes on depositing at 250 °C in rev-vdW-DF2. Only bare C atoms and chains become graphite, so any other fragments can jam the face, and delay that by over 100 K. Near or below the simulated amounts of O*, DFT's layers rebuild the face or react, so their saturation is unsure, and a real face may go on reacting.", "rev-vdW-DF2": 523.0, "r²SCAN+rVV10": 548.0, "optB88-vdW": 498.0, "RPBE": 423.0}, {"member": "MoO2(acac)2", "note": "No temperature can be given in r²SCAN+rVV10 and RPBE. The precursor's carbon has no sink in the model's main runs, so any that stays shuts the face, and limits the growth by assumption. A lack of deposition by the precursor alone, or a window's upper end, is therefore no sign that it's stable. In the other limit, if its carbon can also become graphite with no barrier, which may be too easy, the precursor alone first goes on depositing at 625 °C in rev-vdW-DF2. Only bare C atoms and chains become graphite, so any other fragments can jam the face, and delay that by over 100 K. Near or below the simulated amounts of O*, DFT's layers rebuild the face or react, so their saturation is unsure, and a real face may go on reacting.", "rev-vdW-DF2": 898.0, "optB88-vdW": 898.0}]}, {"quantity": "the width of the film's window of self-limited growth up to 400 °C, in K (25 for each temperature in it)", "methods_and_checks": ["Our own mean-field simulations of thermal ALD on one face of the film, every 25 °C from 50 to 650 °C, with rate constants from plane-wave DFT: rev-vdW-DF2's structures and vibrations, and each functional's single points. Doses are 10 Pa of the precursor for 2 s and 100 Pa of each co-reactant for 10 s. optB88-vdW is close kin to rev-vdW-DF2, and RPBE has no dispersion, which can give a molecule a false barrier to landing. The model has only the film's own surface and buries free carbon only where a quantity says so, so it can miss the decomposition that ends a real window. It assumes that by-products never return, so that an uphill cycle can run, that a dose of Si or B limits itself, and that just one layer of a compound film can react in a cycle, and mixes freely. It also assumes that H and a co-reactant's own species don't crowd the precursor's, though in DFT's layers they do. Many windows rest on that, so a note gives rev-vdW-DF2's value with shared crowding where it differs. Each cycle has its own list of steps, whose choice can change a carbon-bearing precursor's growth hundreds of times, and decide whether there is any. A full layer can jam, since a step's products need their whole size in it, which can give a false lack of growth. Growth can be very sensitive to those sizes: making one residue 7% smaller cut one cycle's a hundredfold, and giving fragments that differ only in H their own sizes, in place of one, moved some onsets by over 200 K, in several functionals alike. Growth counts as the film's where it's near its composition, the precursor doesn't go on depositing with its residues, and no one foreign solid stays favoured, with over one atom a nm² of its foreign elements on the face, through all the doses (in unlimited growth, the precursor's) of the last cycle, or of most of the last ones where they swing. One usually is after some dose, so a real film may be impure. Growth doesn't count as self-limited where a longer dose of the precursor, or of a co-reactant with Al or Zn, was found to raise the deposit steeply, to several layers. All four functionals put every checked deposition from a halide, a carbonyl or RuO4 too far uphill, by about half of its enthalpy's mean size, so a lack of growth, or etching, may be false even where they agree. This model missed our pass mark against published processes (70% of each outcome right, and temperatures within 50 K, better than guessing their median and 75% in order). So did an earlier version, whose cases guided its changes. It ran at its own doses, on flat faces, and is fitted to no case, but wasn't built blind to any. Growth counted, self-limited or not, at any temperature that the paper tried, unless one foreign solid stayed favoured. The figures are rev-vdW-DF2's. Its new cases are too few for a pass. Of 6 processes that grew the metal, it grew it in 3, but all of those are just old cases with one more dose. In 6 that grew an oxide or a nitride, it grew no metal, but nothing else either. For 7 precursors, its temperatures of decomposition were a mean 219 K from the published ones (42% of the absolute temperature; +162 K with its sign), or 120 K (23%; +40 K) if their carbon can become graphite, against 85 K for guessing their median. Many of the published ones are only upper bounds, and one is disputed. On the old cases, which are no test of the changes, it grew the metal in 19 of the 24 that did (RPBE in 4, and rev-vdW-DF2 in 2 if every adsorbate crowds every other), and wrongly in 3 of the 11 that didn't. It was off by 78 K (16%; +58 K) in 18 lowest reported temperatures of growth, against 47 K for guessing, and by 267 K (50%; +255 K) in 8 of decomposition, or 126 K (24%; +37 K) with graphite, against 86 K. Temperatures outside 50 to 650 °C count as those ends, and without graphite 9 of the 15 precursors didn't decompose below 650 °C. Most of the processes that grew the metal burn the ligands of Ru, Rh or Ir, and none confirms the model's growth from a chloride, or of a silicide or an aluminide. The model also missed our pass mark on published processes for Co, Cu, Ni, Pt, W and four nitrides, with no silicide or aluminide among them. They were listed beforehand, but the model was then changed after runs on closely related cycles, and a few weren't calculated. In rev-vdW-DF2 it grew the metal in 13 of 15 that did (7 if every adsorbate crowds every other, and 4 in RPBE), though two of those were only a Cu precursor's own decomposition. The count stayed at 13 until more of nitrogen's steps were added, which made it 14, but that came after these results had been seen, so the gain is no test. It grew the metal in just 2 of 12 more that had been set aside as poorer tests. It grew a conducting nitride in 2 of 10 that did, and only from 450 °C. Of 28 that gave an oxide, another nitride or nothing, it wrongly grew the conductor in 11 (4 with that crowding), and nothing in 14. With O₂ or O₃ as the only co-reactant, all 12 processes of Co, Cu, Ni and W really gave oxides, but it gave the metal in 7. It was off by a mean 122 K (23% of the absolute temperature; +89 K with its sign) in 11 lowest reported temperatures of growth, most of all on the nitrides, against 79 K for guessing their median. In 11 temperatures of decomposition, many only bounds and none on Cu or Ni, it was off by 264 K (51%; +264 K), or 135 K (26%; +84 K) with graphite, against 66 K. Those figures count as 650 °C the 2 that didn't grow below that, and the 7 that didn't decompose (1 with graphite)."], "members": [{"member": "Mo((CH3)3CN)2(N(CH3)2)2", "note": "With O2 or O3 alone, all 12 checked published processes of Co, Cu, Ni and W gave oxides, which can't grow in these cycles, so the growth of metallic Mo is probably false. The precursor's carbon has no sink in the model's main runs, so any that stays shuts the face, and limits the growth by assumption. A lack of deposition by the precursor alone, or a window's upper end, is therefore no sign that it's stable. In the other limit, if its carbon can also become graphite with no barrier, which may be too easy, the precursor alone first goes on depositing at 550 °C in rev-vdW-DF2. Only bare C atoms and chains become graphite, so any other fragments can jam the face, and delay that by over 100 K. Near or below the simulated amounts of O*, DFT's layers rebuild the face or react, so their saturation is unsure, and a real face may go on reacting.", "rev-vdW-DF2": 0.0, "r²SCAN+rVV10": 0.0, "optB88-vdW": 0.0, "RPBE": 0.0}, {"member": "Mo((CH3)3CN)2Cl2", "note": "The precursor's carbon has no sink in the model's main runs, so any that stays shuts the face, and limits the growth by assumption. A lack of deposition by the precursor alone, or a window's upper end, is therefore no sign that it's stable. In the other limit, if its carbon can also become graphite with no barrier, which may be too easy, the precursor alone first goes on depositing at 625 °C in rev-vdW-DF2. Only bare C atoms and chains become graphite, so any other fragments can jam the face, and delay that by over 100 K. Near or below the simulated amounts of O*, DFT's layers rebuild the face or react, so their saturation is unsure, and a real face may go on reacting.", "rev-vdW-DF2": 0.0, "r²SCAN+rVV10": 0.0, "optB88-vdW": 0.0, "RPBE": 0.0}, {"member": "Mo(C6H6)(CO)3", "note": "With O2 or O3 alone, all 12 checked published processes of Co, Cu, Ni and W gave oxides, which can't grow in these cycles, so the growth of metallic Mo is probably false. At 350 °C in rev-vdW-DF2 the deposit rises in step with the precursor's dose, though the precursor alone deposits almost nothing. That run has only the shared steps, and may crowd the precursor's own O, N or Si differently, so either result may be false. The precursor's carbon has no sink in the model's main runs, so any that stays shuts the face, and limits the growth by assumption. A lack of deposition by the precursor alone, or a window's upper end, is therefore no sign that it's stable. In the other limit, if its carbon can also become graphite with no barrier, which may be too easy, the precursor alone first goes on depositing at 225 °C in rev-vdW-DF2. Only bare C atoms and chains become graphite, so any other fragments can jam the face, and delay that by over 100 K. Growth counts as self-limited at 650 °C in RPBE, though it's unlimited at a lower temperature. Only thresholds tell the two apart, so it may still rise in step with the dose. Near or below the simulated amounts of O*, DFT's layers rebuild the face or react, so their saturation is unsure, and a real face may go on reacting.", "rev-vdW-DF2": 0.0, "r²SCAN+rVV10": 0.0, "optB88-vdW": 0.0, "RPBE": 0.0}, {"member": "Mo(C6H6)2", "note": "With O2 or O3 alone, all 12 checked published processes of Co, Cu, Ni and W gave oxides, which can't grow in these cycles, so the growth of metallic Mo is probably false. The precursor's carbon has no sink in the model's main runs, so any that stays shuts the face, and limits the growth by assumption. A lack of deposition by the precursor alone, or a window's upper end, is therefore no sign that it's stable. In the other limit, if its carbon can also become graphite with no barrier, which may be too easy, the precursor alone first goes on depositing at 150 °C in rev-vdW-DF2. Only bare C atoms and chains become graphite, so any other fragments can jam the face, and delay that by over 100 K. Growth counts as self-limited at 525 to 650 °C in rev-vdW-DF2; 575 to 650 °C in r²SCAN+rVV10, though it's unlimited at a lower temperature. Only thresholds tell the two apart, so it may still rise in step with the dose. Growth counts as self-limited at 325 to 400 °C in RPBE, but may not be saturated, since at up to 100 K less the deposit rises steeply with a longer dose. Near or below the simulated amounts of O*, DFT's layers rebuild the face or react, so their saturation is unsure, and a real face may go on reacting.", "rev-vdW-DF2": 0.0, "r²SCAN+rVV10": 0.0, "optB88-vdW": 0.0, "RPBE": 0.0}, {"member": "Mo(CH2CHCH2)4", "note": "With shared crowding, 0 K. The precursor's own deposition leaves 0 K of rev-vdW-DF2's window if its carbon can also become graphite with no barrier. At 400 °C rev-vdW-DF2 favours solid C after Mo(CH2CHCH2)4, by 0.46 eV an atom; and MoO2 after O2, by 1.51 eV an atom. The model keeps such atoms on top, for another dose to remove, so a real film may be less pure, or that solid. With O2 or O3 alone, all 12 checked published processes of Co, Cu, Ni and W gave oxides, which can't grow in these cycles, so the growth of metallic Mo is probably false. As the precursor lands, a ligand already lets go of much of its hold on the metal, so its binding includes that, and its first barriers aren't those of the whole molecule. Whether a search finds such a form is partly chance, and can make similar precursors' binding differ by over 2 eV. The precursor's carbon has no sink in the model's main runs, so any that stays shuts the face, and limits the growth by assumption. A lack of deposition by the precursor alone, or a window's upper end, is therefore no sign that it's stable. In the other limit, if its carbon can also become graphite with no barrier, which may be too easy, the precursor alone first goes on depositing at 225 °C in rev-vdW-DF2. Only bare C atoms and chains become graphite, so any other fragments can jam the face, and delay that by over 100 K. Near or below the simulated amounts of O*, DFT's layers rebuild the face or react, so their saturation is unsure, and a real face may go on reacting.", "rev-vdW-DF2": 25.0, "r²SCAN+rVV10": 0.0, "optB88-vdW": 25.0, "RPBE": 75.0}, {"member": "Mo(CH2CHCH2)Cp(CO)2", "note": "With shared crowding, 0 K. At 400 °C rev-vdW-DF2 favours solid C after Mo(CH2CHCH2)Cp(CO)2, by 0.78 eV an atom; and MoO2 after O2, by 1.51 eV an atom. The model keeps such atoms on top, for another dose to remove, so a real film may be less pure, or that solid. With O2 or O3 alone, all 12 checked published processes of Co, Cu, Ni and W gave oxides, which can't grow in these cycles, so the growth of metallic Mo is probably false. As the precursor lands, a ligand already lets go of much of its hold on the metal, so its binding includes that, and its first barriers aren't those of the whole molecule. Whether a search finds such a form is partly chance, and can make similar precursors' binding differ by over 2 eV. The precursor's carbon has no sink in the model's main runs, so any that stays shuts the face, and limits the growth by assumption. A lack of deposition by the precursor alone, or a window's upper end, is therefore no sign that it's stable. In the other limit, if its carbon can also become graphite with no barrier, which may be too easy, the precursor alone first goes on depositing at 525 °C in rev-vdW-DF2. Only bare C atoms and chains become graphite, so any other fragments can jam the face, and delay that by over 100 K. Near or below the simulated amounts of O*, DFT's layers rebuild the face or react, so their saturation is unsure, and a real face may go on reacting.", "rev-vdW-DF2": 50.0, "r²SCAN+rVV10": 0.0, "optB88-vdW": 25.0, "RPBE": 100.0}, {"member": "Mo(CH2CHCHCH2)3", "note": "With O2 or O3 alone, all 12 checked published processes of Co, Cu, Ni and W gave oxides, which can't grow in these cycles, so the growth of metallic Mo is probably false. As the precursor lands, a ligand already lets go of much of its hold on the metal, so its binding includes that, and its first barriers aren't those of the whole molecule. Whether a search finds such a form is partly chance, and can make similar precursors' binding differ by over 2 eV. The precursor's carbon has no sink in the model's main runs, so any that stays shuts the face, and limits the growth by assumption. A lack of deposition by the precursor alone, or a window's upper end, is therefore no sign that it's stable. In the other limit, if its carbon can also become graphite with no barrier, which may be too easy, the precursor alone first goes on depositing at 125 °C in rev-vdW-DF2. Only bare C atoms and chains become graphite, so any other fragments can jam the face, and delay that by over 100 K. Near or below the simulated amounts of O*, DFT's layers rebuild the face or react, so their saturation is unsure, and a real face may go on reacting.", "rev-vdW-DF2": 0.0, "r²SCAN+rVV10": 0.0, "optB88-vdW": 0.0, "RPBE": 75.0}, {"member": "Mo(CO)6", "note": "With O2 or O3 alone, all 12 checked published processes of Co, Cu, Ni and W gave oxides, which can't grow in these cycles, so the growth of metallic Mo is probably false. The precursor's carbon has no sink in the model's main runs, so any that stays shuts the face, and limits the growth by assumption. A lack of deposition by the precursor alone, or a window's upper end, is therefore no sign that it's stable. In the other limit, if its carbon can also become graphite with no barrier, which may be too easy, the precursor alone first goes on depositing at 125 °C in rev-vdW-DF2. Only bare C atoms and chains become graphite, so any other fragments can jam the face, and delay that by over 100 K. Near or below the simulated amounts of O*, DFT's layers rebuild the face or react, so their saturation is unsure, and a real face may go on reacting.", "rev-vdW-DF2": 0.0, "r²SCAN+rVV10": 0.0, "optB88-vdW": 0.0, "RPBE": 0.0}, {"member": "Mo(N(CH3)2)4", "note": "With O2 or O3 alone, all 12 checked published processes of Co, Cu, Ni and W gave oxides, which can't grow in these cycles, so the growth of metallic Mo is probably false. The precursor's carbon has no sink in the model's main runs, so any that stays shuts the face, and limits the growth by assumption. A lack of deposition by the precursor alone, or a window's upper end, is therefore no sign that it's stable. In the other limit, if its carbon can also become graphite with no barrier, which may be too easy, the precursor alone first goes on depositing at 525 °C in rev-vdW-DF2. Only bare C atoms and chains become graphite, so any other fragments can jam the face, and delay that by over 100 K. Near or below the simulated amounts of O*, DFT's layers rebuild the face or react, so their saturation is unsure, and a real face may go on reacting.", "rev-vdW-DF2": 0.0, "r²SCAN+rVV10": 0.0, "optB88-vdW": 0.0, "RPBE": 0.0}, {"member": "Mo(PF3)6", "note": "Near or below the simulated amounts of O*, DFT's layers rebuild the face or react, so their saturation is unsure, and a real face may go on reacting.", "rev-vdW-DF2": 0.0, "r²SCAN+rVV10": 0.0, "optB88-vdW": 0.0, "RPBE": 0.0}, {"member": "Mo(PhEt)2", "note": "With shared crowding, 0 K. The precursor's own deposition leaves 0 K of rev-vdW-DF2's window if its carbon can also become graphite with no barrier. At 400 °C rev-vdW-DF2 favours solid MoC after Mo(PhEt)2, by 0.37 eV an atom; and MoO2 after O2, by 1.51 eV an atom. The model keeps such atoms on top, for another dose to remove, so a real film may be less pure, or that solid. With O2 or O3 alone, all 12 checked published processes of Co, Cu, Ni and W gave oxides, which can't grow in these cycles, so the growth of metallic Mo is probably false. The precursor's carbon has no sink in the model's main runs, so any that stays shuts the face, and limits the growth by assumption. A lack of deposition by the precursor alone, or a window's upper end, is therefore no sign that it's stable. In the other limit, if its carbon can also become graphite with no barrier, which may be too easy, the precursor alone first goes on depositing at 200 °C in rev-vdW-DF2. Only bare C atoms and chains become graphite, so any other fragments can jam the face, and delay that by over 100 K. Near or below the simulated amounts of O*, DFT's layers rebuild the face or react, so their saturation is unsure, and a real face may go on reacting.", "rev-vdW-DF2": 50.0, "r²SCAN+rVV10": 0.0, "optB88-vdW": 25.0, "RPBE": 0.0}, {"member": "Mo(PhMe)2", "note": "With shared crowding, 0 K. The precursor's own deposition leaves 0 K of rev-vdW-DF2's window if its carbon can also become graphite with no barrier. At 400 °C rev-vdW-DF2 favours solid C after Mo(PhMe)2, by 0.43 eV an atom; and MoO2 after O2, by 1.51 eV an atom. The model keeps such atoms on top, for another dose to remove, so a real film may be less pure, or that solid. Its outcome depends on steps whose tops weren't found. With O2 or O3 alone, all 12 checked published processes of Co, Cu, Ni and W gave oxides, which can't grow in these cycles, so the growth of metallic Mo is probably false. The precursor's carbon has no sink in the model's main runs, so any that stays shuts the face, and limits the growth by assumption. A lack of deposition by the precursor alone, or a window's upper end, is therefore no sign that it's stable. In the other limit, if its carbon can also become graphite with no barrier, which may be too easy, the precursor alone first goes on depositing at 100 °C in rev-vdW-DF2. Only bare C atoms and chains become graphite, so any other fragments can jam the face, and delay that by over 100 K. Near or below the simulated amounts of O*, DFT's layers rebuild the face or react, so their saturation is unsure, and a real face may go on reacting.", "rev-vdW-DF2": 50.0, "r²SCAN+rVV10": 0.0, "optB88-vdW": 50.0, "RPBE": 0.0}, {"member": "Mo(acac)3", "note": "With O2 or O3 alone, all 12 checked published processes of Co, Cu, Ni and W gave oxides, which can't grow in these cycles, so the growth of metallic Mo is probably false. As the precursor lands, a ligand already lets go of much of its hold on the metal, so its binding includes that, and its first barriers aren't those of the whole molecule. Whether a search finds such a form is partly chance, and can make similar precursors' binding differ by over 2 eV. The precursor's carbon has no sink in the model's main runs, so any that stays shuts the face, and limits the growth by assumption. A lack of deposition by the precursor alone, or a window's upper end, is therefore no sign that it's stable. In the other limit, if its carbon can also become graphite with no barrier, which may be too easy, the precursor alone first goes on depositing at 625 °C in rev-vdW-DF2. Only bare C atoms and chains become graphite, so any other fragments can jam the face, and delay that by over 100 K. Near or below the simulated amounts of O*, DFT's layers rebuild the face or react, so their saturation is unsure, and a real face may go on reacting.", "rev-vdW-DF2": 0.0, "r²SCAN+rVV10": 0.0, "optB88-vdW": 0.0, "RPBE": 50.0}, {"member": "MoBr4", "note": "With O2 or O3 alone, all 12 checked published processes of Co, Cu, Ni and W gave oxides, which can't grow in these cycles, so the growth of metallic Mo is probably false. Up to 400 °C the film is etched as MoOBr3 in only some functionals (325 and 375 to 400 °C in RPBE), so that may be their error. Near or below the simulated amounts of O*, DFT's layers rebuild the face or react, so their saturation is unsure, and a real face may go on reacting.", "rev-vdW-DF2": 0.0, "r²SCAN+rVV10": 0.0, "optB88-vdW": 0.0, "RPBE": 0.0}, {"member": "MoCl4", "note": "Near or below the simulated amounts of O*, DFT's layers rebuild the face or react, so their saturation is unsure, and a real face may go on reacting.", "rev-vdW-DF2": 0.0, "r²SCAN+rVV10": 0.0, "optB88-vdW": 0.0, "RPBE": 0.0}, {"member": "MoCl5", "note": "MoCl4 leaves as fast as its vapour pressure in the model allows at 50 °C in optB88-vdW. That rate is an upper bound, and the pressure can be several powers of ten off, so any etching, onset or end of growth there is unsure. Near or below the simulated amounts of O*, DFT's layers rebuild the face or react, so their saturation is unsure, and a real face may go on reacting.", "rev-vdW-DF2": 0.0, "r²SCAN+rVV10": 0.0, "optB88-vdW": 0.0, "RPBE": 0.0}, {"member": "MoCp(CO)2(NO)", "note": "With O2 or O3 alone, all 12 checked published processes of Co, Cu, Ni and W gave oxides, which can't grow in these cycles, so the growth of metallic Mo is probably false. The precursor's carbon has no sink in the model's main runs, so any that stays shuts the face, and limits the growth by assumption. A lack of deposition by the precursor alone, or a window's upper end, is therefore no sign that it's stable. In the other limit, if its carbon can also become graphite with no barrier, which may be too easy, the precursor alone first goes on depositing at 575 °C in rev-vdW-DF2. Only bare C atoms and chains become graphite, so any other fragments can jam the face, and delay that by over 100 K. At 275 to 300, 350 and 400 °C in rev-vdW-DF2; 375 to 400 °C in r²SCAN+rVV10; 275 and 325 to 350 °C in optB88-vdW; 325 and 375 °C in RPBE the cycles don't settle, but swing, and their mean is given. Such swings need the model's uniform layer, and may not be real. Near or below the simulated amounts of O*, DFT's layers rebuild the face or react, so their saturation is unsure, and a real face may go on reacting.", "rev-vdW-DF2": 0.0, "r²SCAN+rVV10": 0.0, "optB88-vdW": 0.0, "RPBE": 0.0}, {"member": "MoCp2Cl2", "note": "As the precursor lands, a ligand already lets go of much of its hold on the metal, so its binding includes that, and its first barriers aren't those of the whole molecule. Whether a search finds such a form is partly chance, and can make similar precursors' binding differ by over 2 eV. The precursor's carbon has no sink in the model's main runs, so any that stays shuts the face, and limits the growth by assumption. A lack of deposition by the precursor alone, or a window's upper end, is therefore no sign that it's stable. In the other limit, if its carbon can also become graphite with no barrier, which may be too easy, the precursor alone first goes on depositing at 400 °C in rev-vdW-DF2. Only bare C atoms and chains become graphite, so any other fragments can jam the face, and delay that by over 100 K. Near or below the simulated amounts of O*, DFT's layers rebuild the face or react, so their saturation is unsure, and a real face may go on reacting.", "rev-vdW-DF2": 0.0, "r²SCAN+rVV10": 0.0, "optB88-vdW": 0.0, "RPBE": 0.0}, {"member": "MoH2(EtCp)2", "note": "With O2 or O3 alone, all 12 checked published processes of Co, Cu, Ni and W gave oxides, which can't grow in these cycles, so the growth of metallic Mo is probably false. As the precursor lands, a ligand already lets go of much of its hold on the metal, so its binding includes that, and its first barriers aren't those of the whole molecule. Whether a search finds such a form is partly chance, and can make similar precursors' binding differ by over 2 eV. The precursor's carbon has no sink in the model's main runs, so any that stays shuts the face, and limits the growth by assumption. A lack of deposition by the precursor alone, or a window's upper end, is therefore no sign that it's stable. In the other limit, if its carbon can also become graphite with no barrier, which may be too easy, the precursor alone first goes on depositing at 200 °C in rev-vdW-DF2. Only bare C atoms and chains become graphite, so any other fragments can jam the face, and delay that by over 100 K. At 175 °C in rev-vdW-DF2 the cycles don't settle, but swing, and their mean is given. Such swings need the model's uniform layer, and may not be real. Near or below the simulated amounts of O*, DFT's layers rebuild the face or react, so their saturation is unsure, and a real face may go on reacting.", "rev-vdW-DF2": 0.0, "r²SCAN+rVV10": 0.0, "optB88-vdW": 0.0, "RPBE": 0.0}, {"member": "MoH2Cp2", "note": "With shared crowding, 0 K. The precursor's own deposition leaves 0 K of rev-vdW-DF2's window if its carbon can also become graphite with no barrier. At 400 °C rev-vdW-DF2 favours solid C after MoH2Cp2, by 1.32 eV an atom; and MoO2 after O2, by 1.51 eV an atom. The model keeps such atoms on top, for another dose to remove, so a real film may be less pure, or that solid. With O2 or O3 alone, all 12 checked published processes of Co, Cu, Ni and W gave oxides, which can't grow in these cycles, so the growth of metallic Mo is probably false. As the precursor lands, a ligand already lets go of much of its hold on the metal, so its binding includes that, and its first barriers aren't those of the whole molecule. Whether a search finds such a form is partly chance, and can make similar precursors' binding differ by over 2 eV. The precursor's carbon has no sink in the model's main runs, so any that stays shuts the face, and limits the growth by assumption. A lack of deposition by the precursor alone, or a window's upper end, is therefore no sign that it's stable. In the other limit, if its carbon can also become graphite with no barrier, which may be too easy, the precursor alone first goes on depositing at 75 °C in rev-vdW-DF2. Only bare C atoms and chains become graphite, so any other fragments can jam the face, and delay that by over 100 K. Near or below the simulated amounts of O*, DFT's layers rebuild the face or react, so their saturation is unsure, and a real face may go on reacting.", "rev-vdW-DF2": 50.0, "r²SCAN+rVV10": 0.0, "optB88-vdW": 25.0, "RPBE": 125.0}, {"member": "MoHCp(CO)3", "note": "With shared crowding, 0 K. The precursor's own deposition leaves 0 K of rev-vdW-DF2's window if its carbon can also become graphite with no barrier. At 400 °C rev-vdW-DF2 favours solid C after MoHCp(CO)3, by 1.32 eV an atom; and MoO2 after O2, by 1.51 eV an atom. The model keeps such atoms on top, for another dose to remove, so a real film may be less pure, or that solid. With O2 or O3 alone, all 12 checked published processes of Co, Cu, Ni and W gave oxides, which can't grow in these cycles, so the growth of metallic Mo is probably false. The precursor's carbon has no sink in the model's main runs, so any that stays shuts the face, and limits the growth by assumption. A lack of deposition by the precursor alone, or a window's upper end, is therefore no sign that it's stable. In the other limit, if its carbon can also become graphite with no barrier, which may be too easy, the precursor alone first goes on depositing at 250 °C in rev-vdW-DF2. Only bare C atoms and chains become graphite, so any other fragments can jam the face, and delay that by over 100 K. Growth counts as self-limited at 250 to 650 °C in RPBE, though it's unlimited at a lower temperature. Only thresholds tell the two apart, so it may still rise in step with the dose. Near or below the simulated amounts of O*, DFT's layers rebuild the face or react, so their saturation is unsure, and a real face may go on reacting.", "rev-vdW-DF2": 50.0, "r²SCAN+rVV10": 0.0, "optB88-vdW": 25.0, "RPBE": 100.0}, {"member": "MoI4", "note": "MoI3 leaves as fast as its vapour pressure in the model allows at 400 to 425 °C in rev-vdW-DF2; 425 to 525 °C in r²SCAN+rVV10; 425 to 450 °C in optB88-vdW. That rate is an upper bound, and the pressure can be several powers of ten off, so any etching, onset or end of growth there is unsure. In rev-vdW-DF2 MoI4's dose is over 10,000 times its vapour pressure at 50 to 75 °C, so it would probably just condense there. The model doesn't let it, so any growth there may be false. Near or below the simulated amounts of O*, DFT's layers rebuild the face or react, so their saturation is unsure, and a real face may go on reacting.", "rev-vdW-DF2": 0.0, "r²SCAN+rVV10": 0.0, "optB88-vdW": 0.0, "RPBE": 0.0}, {"member": "MoO2(acac)2", "note": "The precursor's carbon has no sink in the model's main runs, so any that stays shuts the face, and limits the growth by assumption. A lack of deposition by the precursor alone, or a window's upper end, is therefore no sign that it's stable. In the other limit, if its carbon can also become graphite with no barrier, which may be too easy, the precursor alone first goes on depositing at 625 °C in rev-vdW-DF2. Only bare C atoms and chains become graphite, so any other fragments can jam the face, and delay that by over 100 K. Near or below the simulated amounts of O*, DFT's layers rebuild the face or react, so their saturation is unsure, and a real face may go on reacting.", "rev-vdW-DF2": 0.0, "r²SCAN+rVV10": 0.0, "optB88-vdW": 0.0, "RPBE": 0.0}, {"member": "MoO2Br2", "note": "Near or below the simulated amounts of O*, DFT's layers rebuild the face or react, so their saturation is unsure, and a real face may go on reacting.", "rev-vdW-DF2": 0.0, "r²SCAN+rVV10": 0.0, "optB88-vdW": 0.0, "RPBE": 0.0}, {"member": "MoO2Cl2", "note": "Near or below the simulated amounts of O*, DFT's layers rebuild the face or react, so their saturation is unsure, and a real face may go on reacting.", "rev-vdW-DF2": 0.0, "r²SCAN+rVV10": 0.0, "optB88-vdW": 0.0, "RPBE": 0.0}, {"member": "MoO2I2", "note": "In rev-vdW-DF2 MoO2I2's dose is over 10,000 times its vapour pressure at 50 to 75 °C, so it would probably just condense there. The model doesn't let it, so any growth there may be false. Near or below the simulated amounts of O*, DFT's layers rebuild the face or react, so their saturation is unsure, and a real face may go on reacting.", "rev-vdW-DF2": 0.0, "r²SCAN+rVV10": 0.0, "optB88-vdW": 0.0, "RPBE": 0.0}, {"member": "MoOCl3", "note": "MoCl3 or MoCl4 or MoOCl2 leaves as fast as its vapour pressure in the model allows at 50 to 150 and 350 to 375 °C in optB88-vdW. That rate is an upper bound, and the pressure can be several powers of ten off, so any etching, onset or end of growth there is unsure. Near or below the simulated amounts of O*, DFT's layers rebuild the face or react, so their saturation is unsure, and a real face may go on reacting.", "rev-vdW-DF2": 0.0, "r²SCAN+rVV10": 0.0, "optB88-vdW": 0.0, "RPBE": 0.0}, {"member": "MoOCl4", "note": "Near or below the simulated amounts of O*, DFT's layers rebuild the face or react, so their saturation is unsure, and a real face may go on reacting.", "rev-vdW-DF2": 0.0, "r²SCAN+rVV10": 0.0, "optB88-vdW": 0.0, "RPBE": 0.0}], "agreement": {"margin": 25.0, "all methods but RPBE": {"on_each_member's_sign": {"agree": 0, "disagree": 0, "too_close_to_tell": 28}, "on_each_pair's_order": {"agree": 0, "disagree": 0, "too_close_to_tell": 378}}, "all methods": {"on_each_member's_sign": {"agree": 0, "disagree": 0, "too_close_to_tell": 28}, "on_each_pair's_order": {"agree": 0, "disagree": 4, "too_close_to_tell": 374}}, "r²SCAN+rVV10 against rev-vdW-DF2": {"on_each_member's_sign": {"agree": 0, "disagree": 0, "too_close_to_tell": 28}, "on_each_pair's_order": {"agree": 0, "disagree": 0, "too_close_to_tell": 378}, "mean_difference": -9.82, "mean_absolute_difference_as_percent_of_the_mean_size": null, "mean_absolute_difference_in_changes_between_members_as_percent_of_their_mean_size": null}, "optB88-vdW against rev-vdW-DF2": {"on_each_member's_sign": {"agree": 1, "disagree": 0, "too_close_to_tell": 27}, "on_each_pair's_order": {"agree": 22, "disagree": 0, "too_close_to_tell": 356}, "mean_difference": -3.57, "mean_absolute_difference_as_percent_of_the_mean_size": null, "mean_absolute_difference_in_changes_between_members_as_percent_of_their_mean_size": null}, "RPBE against rev-vdW-DF2": {"on_each_member's_sign": {"agree": 3, "disagree": 0, "too_close_to_tell": 25}, "on_each_pair's_order": {"agree": 64, "disagree": 4, "too_close_to_tell": 310}, "mean_difference": 8.93, "mean_absolute_difference_as_percent_of_the_mean_size": null, "mean_absolute_difference_in_changes_between_members_as_percent_of_their_mean_size": null}}}]}